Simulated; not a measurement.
{"series": "Thermal ALD on Mo(110) with H2", "what_changes": "the metal's precursor", "about": "These values are gathered from the members' own records, and the series may have further members that aren't given here. A pair of members is compared in the methods that have both. The methods disagree on it if two put it in opposite orders, each by more than any stated margin, and it's otherwise too close to tell if one is within that margin. Signs are counted likewise. A percentage is null where the mean size is within the margin. Agreement between methods doesn't show that they're right.", "quantities": [{"quantity": "the lowest temperature at which the film grows, limited or not, in K", "methods_and_checks": ["Our own mean-field simulations of thermal ALD on one face of the film, every 25 °C from 50 to 650 °C, with rate constants from plane-wave DFT: rev-vdW-DF2's structures and vibrations, and each functional's single points. Doses are 10 Pa of the precursor for 2 s and 100 Pa of each co-reactant for 10 s. optB88-vdW is close kin to rev-vdW-DF2, and RPBE has no dispersion, which can give a molecule a false barrier to landing. The model has only the film's own surface and buries free carbon only where a quantity says so, so it can miss the decomposition that ends a real window. It assumes that by-products never return, so that an uphill cycle can run, that a dose of Si or B limits itself, and that just one layer of a compound film can react in a cycle, and mixes freely. It also assumes that H and a co-reactant's own species don't crowd the precursor's, though in DFT's layers they do. Many windows rest on that, so a note gives rev-vdW-DF2's value with shared crowding where it differs. Each cycle has its own list of steps, whose choice can change a carbon-bearing precursor's growth hundreds of times, and decide whether there is any. A full layer can jam, since a step's products need their whole size in it, which can give a false lack of growth. Growth can be very sensitive to those sizes: making one residue 7% smaller cut one cycle's a hundredfold, and giving fragments that differ only in H their own sizes, in place of one, moved some onsets by over 200 K, in several functionals alike. Growth counts as the film's where it's near its composition, the precursor doesn't go on depositing with its residues, and no one foreign solid stays favoured, with over one atom a nm² of its foreign elements on the face, through all the doses (in unlimited growth, the precursor's) of the last cycle, or of most of the last ones where they swing. One usually is after some dose, so a real film may be impure. Growth doesn't count as self-limited where a longer dose of the precursor, or of a co-reactant with Al or Zn, was found to raise the deposit steeply, to several layers. All four functionals put every checked deposition from a halide, a carbonyl or RuO4 too far uphill, by about half of its enthalpy's mean size, so a lack of growth, or etching, may be false even where they agree. This model missed our pass mark against published processes (70% of each outcome right, and temperatures within 50 K, better than guessing their median and 75% in order). So did an earlier version, whose cases guided its changes. It ran at its own doses, on flat faces, and is fitted to no case, but wasn't built blind to any. Growth counted, self-limited or not, at any temperature that the paper tried, unless one foreign solid stayed favoured. The figures are rev-vdW-DF2's. Its new cases are too few for a pass. Of 6 processes that grew the metal, it grew it in 3, but all of those are just old cases with one more dose. In 6 that grew an oxide or a nitride, it grew no metal, but nothing else either. For 7 precursors, its temperatures of decomposition were a mean 219 K from the published ones (42% of the absolute temperature; +162 K with its sign), or 120 K (23%; +40 K) if their carbon can become graphite, against 85 K for guessing their median. Many of the published ones are only upper bounds, and one is disputed. On the old cases, which are no test of the changes, it grew the metal in 19 of the 24 that did (RPBE in 4, and rev-vdW-DF2 in 2 if every adsorbate crowds every other), and wrongly in 3 of the 11 that didn't. It was off by 78 K (16%; +58 K) in 18 lowest reported temperatures of growth, against 47 K for guessing, and by 267 K (50%; +255 K) in 8 of decomposition, or 126 K (24%; +37 K) with graphite, against 86 K. Temperatures outside 50 to 650 °C count as those ends, and without graphite 9 of the 15 precursors didn't decompose below 650 °C. Most of the processes that grew the metal burn the ligands of Ru, Rh or Ir, and none confirms the model's growth from a chloride, or of a silicide or an aluminide. The model also missed our pass mark on published processes for Co, Cu, Ni, Pt, W and four nitrides, with no silicide or aluminide among them. They were listed beforehand, but the model was then changed after runs on closely related cycles, and a few weren't calculated. In rev-vdW-DF2 it grew the metal in 13 of 15 that did (7 if every adsorbate crowds every other, and 4 in RPBE), though two of those were only a Cu precursor's own decomposition. The count stayed at 13 until more of nitrogen's steps were added, which made it 14, but that came after these results had been seen, so the gain is no test. It grew the metal in just 2 of 12 more that had been set aside as poorer tests. It grew a conducting nitride in 2 of 10 that did, and only from 450 °C. Of 28 that gave an oxide, another nitride or nothing, it wrongly grew the conductor in 11 (4 with that crowding), and nothing in 14. With O₂ or O₃ as the only co-reactant, all 12 processes of Co, Cu, Ni and W really gave oxides, but it gave the metal in 7. It was off by a mean 122 K (23% of the absolute temperature; +89 K with its sign) in 11 lowest reported temperatures of growth, most of all on the nitrides, against 79 K for guessing their median. In 11 temperatures of decomposition, many only bounds and none on Cu or Ni, it was off by 264 K (51%; +264 K), or 135 K (26%; +84 K) with graphite, against 66 K. Those figures count as 650 °C the 2 that didn't grow below that, and the 7 that didn't decompose (1 with graphite)."], "members": [{"member": "Mo((CH3)3CN)2(N(CH3)2)2", "note": "None up to 923 K in rev-vdW-DF2, r²SCAN+rVV10, optB88-vdW and RPBE. The precursor's carbon has no sink in the model's main runs, so any that stays shuts the face, and limits the growth by assumption. A lack of deposition by the precursor alone, or a window's upper end, is therefore no sign that it's stable. In the other limit, if its carbon can also become graphite with no barrier, which may be too easy, the precursor alone first goes on depositing at 550 °C in rev-vdW-DF2. Only bare C atoms and chains become graphite, so any other fragments can jam the face, and delay that by over 100 K."}, {"member": "Mo((CH3)3CN)2Cl2", "note": "None up to 923 K in rev-vdW-DF2, r²SCAN+rVV10, optB88-vdW and RPBE. The precursor's carbon has no sink in the model's main runs, so any that stays shuts the face, and limits the growth by assumption. A lack of deposition by the precursor alone, or a window's upper end, is therefore no sign that it's stable. In the other limit, if its carbon can also become graphite with no barrier, which may be too easy, the precursor alone first goes on depositing at 625 °C in rev-vdW-DF2. Only bare C atoms and chains become graphite, so any other fragments can jam the face, and delay that by over 100 K."}, {"member": "Mo(C6H6)(CO)3", "note": "None up to 923 K in rev-vdW-DF2, r²SCAN+rVV10, optB88-vdW and RPBE. In optB88-vdW it may lie at a temperature above 673 K whose equations couldn't be integrated. The cycles already deposit from 473 K in optB88-vdW (solid MoC) and 373 K in RPBE (solid C), and only the favouring of that solid keeps this from counting. How much of it would form wasn't calculated. The precursor's carbon has no sink in the model's main runs, so any that stays shuts the face, and limits the growth by assumption. A lack of deposition by the precursor alone, or a window's upper end, is therefore no sign that it's stable. In the other limit, if its carbon can also become graphite with no barrier, which may be too easy, the precursor alone first goes on depositing at 225 °C in rev-vdW-DF2. Only bare C atoms and chains become graphite, so any other fragments can jam the face, and delay that by over 100 K. Growth counts as self-limited at 175 to 650 °C in RPBE, though it's unlimited at a lower temperature. Only thresholds tell the two apart, so it may still rise in step with the dose. At 325 to 375 °C in r²SCAN+rVV10 the cycles don't settle, but swing, and their mean is given. Such swings need the model's uniform layer, and may not be real."}, {"member": "Mo(C6H6)2", "note": "None up to 923 K in rev-vdW-DF2, r²SCAN+rVV10 and optB88-vdW. Perhaps lower in RPBE. How much of it would form wasn't calculated. The precursor's carbon has no sink in the model's main runs, so any that stays shuts the face, and limits the growth by assumption. A lack of deposition by the precursor alone, or a window's upper end, is therefore no sign that it's stable. In the other limit, if its carbon can also become graphite with no barrier, which may be too easy, the precursor alone first goes on depositing at 150 °C in rev-vdW-DF2. Only bare C atoms and chains become graphite, so any other fragments can jam the face, and delay that by over 100 K. Growth counts as self-limited at 600 to 650 °C in optB88-vdW; 125 to 200 and 600 to 650 °C in RPBE, though it's unlimited at a lower temperature. Only thresholds tell the two apart, so it may still rise in step with the dose. "}, {"member": "Mo(CH2CHCH2)4", "note": "None up to 923 K in rev-vdW-DF2, r²SCAN+rVV10, optB88-vdW and RPBE. The cycles already deposit from 848 K in RPBE (solid Mo2C), and only the favouring of that solid keeps this from counting. How much of it would form wasn't calculated. As the precursor lands, a ligand already lets go of much of its hold on the metal, so its binding includes that, and its first barriers aren't those of the whole molecule. Whether a search finds such a form is partly chance, and can make similar precursors' binding differ by over 2 eV. The precursor's carbon has no sink in the model's main runs, so any that stays shuts the face, and limits the growth by assumption. A lack of deposition by the precursor alone, or a window's upper end, is therefore no sign that it's stable. In the other limit, if its carbon can also become graphite with no barrier, which may be too easy, the precursor alone first goes on depositing at 225 °C in rev-vdW-DF2. Only bare C atoms and chains become graphite, so any other fragments can jam the face, and delay that by over 100 K."}, {"member": "Mo(CH2CHCH2)Cp(CO)2", "note": "None up to 923 K in rev-vdW-DF2, r²SCAN+rVV10, optB88-vdW and RPBE. The cycles already deposit from 898 K in optB88-vdW (solid MoC) and 773 K in RPBE (solid Mo2C), and only the favouring of that solid keeps this from counting. How much of it would form wasn't calculated. As the precursor lands, a ligand already lets go of much of its hold on the metal, so its binding includes that, and its first barriers aren't those of the whole molecule. Whether a search finds such a form is partly chance, and can make similar precursors' binding differ by over 2 eV. The precursor's carbon has no sink in the model's main runs, so any that stays shuts the face, and limits the growth by assumption. A lack of deposition by the precursor alone, or a window's upper end, is therefore no sign that it's stable. In the other limit, if its carbon can also become graphite with no barrier, which may be too easy, the precursor alone first goes on depositing at 525 °C in rev-vdW-DF2. Only bare C atoms and chains become graphite, so any other fragments can jam the face, and delay that by over 100 K."}, {"member": "Mo(CH2CHCHCH2)3", "note": "None up to 923 K in rev-vdW-DF2, r²SCAN+rVV10, optB88-vdW and RPBE. The cycles already deposit from 873 K in optB88-vdW (solid C) and 748 K in RPBE (solid Mo2C), and only the favouring of that solid keeps this from counting. How much of it would form wasn't calculated. As the precursor lands, a ligand already lets go of much of its hold on the metal, so its binding includes that, and its first barriers aren't those of the whole molecule. Whether a search finds such a form is partly chance, and can make similar precursors' binding differ by over 2 eV. The precursor's carbon has no sink in the model's main runs, so any that stays shuts the face, and limits the growth by assumption. A lack of deposition by the precursor alone, or a window's upper end, is therefore no sign that it's stable. In the other limit, if its carbon can also become graphite with no barrier, which may be too easy, the precursor alone first goes on depositing at 125 °C in rev-vdW-DF2. Only bare C atoms and chains become graphite, so any other fragments can jam the face, and delay that by over 100 K."}, {"member": "Mo(CO)6", "note": "None up to 923 K in rev-vdW-DF2, r²SCAN+rVV10, optB88-vdW and RPBE. How much of it would form wasn't calculated. The precursor's carbon has no sink in the model's main runs, so any that stays shuts the face, and limits the growth by assumption. A lack of deposition by the precursor alone, or a window's upper end, is therefore no sign that it's stable. In the other limit, if its carbon can also become graphite with no barrier, which may be too easy, the precursor alone first goes on depositing at 125 °C in rev-vdW-DF2. Only bare C atoms and chains become graphite, so any other fragments can jam the face, and delay that by over 100 K."}, {"member": "Mo(N(CH3)2)4", "note": "None up to 923 K in rev-vdW-DF2, r²SCAN+rVV10, optB88-vdW and RPBE. The precursor's carbon has no sink in the model's main runs, so any that stays shuts the face, and limits the growth by assumption. A lack of deposition by the precursor alone, or a window's upper end, is therefore no sign that it's stable. In the other limit, if its carbon can also become graphite with no barrier, which may be too easy, the precursor alone first goes on depositing at 525 °C in rev-vdW-DF2. Only bare C atoms and chains become graphite, so any other fragments can jam the face, and delay that by over 100 K."}, {"member": "Mo(PF3)6", "note": "None up to 923 K in rev-vdW-DF2, r²SCAN+rVV10, optB88-vdW and RPBE."}, {"member": "Mo(PhEt)2", "note": "None up to 923 K in rev-vdW-DF2, r²SCAN+rVV10, optB88-vdW and RPBE. The cycles already deposit from 898 K in rev-vdW-DF2 (solid MoC), and only the favouring of that solid keeps this from counting. How much of it would form wasn't calculated. The precursor's carbon has no sink in the model's main runs, so any that stays shuts the face, and limits the growth by assumption. A lack of deposition by the precursor alone, or a window's upper end, is therefore no sign that it's stable. In the other limit, if its carbon can also become graphite with no barrier, which may be too easy, the precursor alone first goes on depositing at 200 °C in rev-vdW-DF2. Only bare C atoms and chains become graphite, so any other fragments can jam the face, and delay that by over 100 K."}, {"member": "Mo(PhMe)2", "note": "None up to 923 K in rev-vdW-DF2, r²SCAN+rVV10, optB88-vdW and RPBE. The precursor's carbon has no sink in the model's main runs, so any that stays shuts the face, and limits the growth by assumption. A lack of deposition by the precursor alone, or a window's upper end, is therefore no sign that it's stable. In the other limit, if its carbon can also become graphite with no barrier, which may be too easy, the precursor alone first goes on depositing at 100 °C in rev-vdW-DF2. Only bare C atoms and chains become graphite, so any other fragments can jam the face, and delay that by over 100 K."}, {"member": "Mo(acac)3", "note": "None up to 923 K in rev-vdW-DF2, r²SCAN+rVV10, optB88-vdW and RPBE. As the precursor lands, a ligand already lets go of much of its hold on the metal, so its binding includes that, and its first barriers aren't those of the whole molecule. Whether a search finds such a form is partly chance, and can make similar precursors' binding differ by over 2 eV. The precursor's carbon has no sink in the model's main runs, so any that stays shuts the face, and limits the growth by assumption. A lack of deposition by the precursor alone, or a window's upper end, is therefore no sign that it's stable. In the other limit, if its carbon can also become graphite with no barrier, which may be too easy, the precursor alone first goes on depositing at 625 °C in rev-vdW-DF2. Only bare C atoms and chains become graphite, so any other fragments can jam the face, and delay that by over 100 K."}, {"member": "MoBr4", "note": "None up to 923 K in RPBE. The cycles already deposit from 748 K in optB88-vdW (solid MoBr2), and only the favouring of that solid keeps this from counting. How much of it would form wasn't calculated. Up to 400 °C the film is etched as MoBr3 in only some functionals (375 to 400 °C in RPBE), so that may be their error. At 375 °C that gas's vapour pressure is about 1e-4 Pa in rev-vdW-DF2, 1e-6 Pa in r²SCAN+rVV10, 1e-5 Pa in optB88-vdW and 1e7 Pa in RPBE.", "rev-vdW-DF2": 723.0, "r²SCAN+rVV10": 823.0, "optB88-vdW": 773.0}, {"member": "MoCl4", "note": "With shared crowding, 723 K. MoCl3 leaves as fast as its vapour pressure in the model allows at 350 to 400 °C in r²SCAN+rVV10; 375 °C in optB88-vdW. That rate is an upper bound, and the pressure can be several powers of ten off, so any etching, onset or end of growth there is unsure. Up to 400 °C the film is etched as MoCl3 in only some functionals (400 °C in RPBE), so that may be their error. At 400 °C that gas's vapour pressure is about 1e-3 Pa in rev-vdW-DF2, 1e-4 Pa in r²SCAN+rVV10, 1e-4 Pa in optB88-vdW and 1e8 Pa in RPBE.", "rev-vdW-DF2": 648.0, "r²SCAN+rVV10": 698.0, "optB88-vdW": 648.0}, {"member": "MoCl5", "note": "With shared crowding, 773 K. At 425 °C rev-vdW-DF2 favours solid MoCl2 after MoCl5, by 0.36 eV an atom. The model keeps such atoms on top, for another dose to remove, so a real film may be less pure, or that solid. MoCl4 leaves as fast as its vapour pressure in the model allows at 50 °C in optB88-vdW. That rate is an upper bound, and the pressure can be several powers of ten off, so any etching, onset or end of growth there is unsure.", "rev-vdW-DF2": 698.0, "r²SCAN+rVV10": 773.0, "optB88-vdW": 698.0}, {"member": "MoCp(CO)2(NO)", "note": "None up to 923 K in rev-vdW-DF2, r²SCAN+rVV10 and optB88-vdW. The cycles already deposit from 873 K in rev-vdW-DF2 (solid MoC), 898 K in r²SCAN+rVV10 (solid MoC) and 798 K in optB88-vdW (solid C), and only the favouring of that solid keeps this from counting. How much of it would form wasn't calculated. The precursor's carbon has no sink in the model's main runs, so any that stays shuts the face, and limits the growth by assumption. A lack of deposition by the precursor alone, or a window's upper end, is therefore no sign that it's stable. In the other limit, if its carbon can also become graphite with no barrier, which may be too easy, the precursor alone first goes on depositing at 575 °C in rev-vdW-DF2. Only bare C atoms and chains become graphite, so any other fragments can jam the face, and delay that by over 100 K.", "RPBE": 723.0}, {"member": "MoCp2Cl2", "note": "None up to 923 K in rev-vdW-DF2, r²SCAN+rVV10, optB88-vdW and RPBE. The cycles already deposit from 848 K in RPBE (solid Mo2C), and only the favouring of that solid keeps this from counting. How much of it would form wasn't calculated. As the precursor lands, a ligand already lets go of much of its hold on the metal, so its binding includes that, and its first barriers aren't those of the whole molecule. Whether a search finds such a form is partly chance, and can make similar precursors' binding differ by over 2 eV. The precursor's carbon has no sink in the model's main runs, so any that stays shuts the face, and limits the growth by assumption. A lack of deposition by the precursor alone, or a window's upper end, is therefore no sign that it's stable. In the other limit, if its carbon can also become graphite with no barrier, which may be too easy, the precursor alone first goes on depositing at 400 °C in rev-vdW-DF2. Only bare C atoms and chains become graphite, so any other fragments can jam the face, and delay that by over 100 K."}, {"member": "MoF5", "note": "With shared crowding, 548 K. MoF4 leaves as fast as its vapour pressure in the model allows at 100 °C in rev-vdW-DF2; 175 to 225 °C in r²SCAN+rVV10; 150 to 175 °C in optB88-vdW. That rate is an upper bound, and the pressure can be several powers of ten off, so any etching, onset or end of growth there is unsure. Growth counts as self-limited at 300 to 650 °C in r²SCAN+rVV10; 275 to 650 °C in optB88-vdW, though it's unlimited at a lower temperature. Only thresholds tell the two apart, so it may still rise in step with the dose. ", "rev-vdW-DF2": 523.0, "r²SCAN+rVV10": 448.0, "optB88-vdW": 423.0, "RPBE": 523.0}, {"member": "MoF6", "note": "With shared crowding, 548 K. At 325 °C rev-vdW-DF2 favours solid MoF3 after MoF6, by 0.07 eV an atom. The model keeps such atoms on top, for another dose to remove, so a real film may be less pure, or that solid.", "rev-vdW-DF2": 523.0, "optB88-vdW": 548.0, "RPBE": 498.0}, {"member": "MoH2(EtCp)2", "note": "None up to 923 K in rev-vdW-DF2, r²SCAN+rVV10, optB88-vdW and RPBE. The cycles already deposit from 398 K in RPBE (solid Mo2C), and only the favouring of that solid keeps this from counting. How much of it would form wasn't calculated. As the precursor lands, a ligand already lets go of much of its hold on the metal, so its binding includes that, and its first barriers aren't those of the whole molecule. Whether a search finds such a form is partly chance, and can make similar precursors' binding differ by over 2 eV. The precursor's carbon has no sink in the model's main runs, so any that stays shuts the face, and limits the growth by assumption. A lack of deposition by the precursor alone, or a window's upper end, is therefore no sign that it's stable. In the other limit, if its carbon can also become graphite with no barrier, which may be too easy, the precursor alone first goes on depositing at 200 °C in rev-vdW-DF2. Only bare C atoms and chains become graphite, so any other fragments can jam the face, and delay that by over 100 K. Growth counts as self-limited at 150 to 250 and 450 to 650 °C in RPBE, though it's unlimited at a lower temperature. Only thresholds tell the two apart, so it may still rise in step with the dose. At 100 °C in RPBE, where no growth is given, Mo starts to deposit within 200 more cycles, though perhaps not as the pure film. A functional was run so long at one temperature at most, so growth may start late at others too."}, {"member": "MoH2Cp2", "note": "None up to 923 K in rev-vdW-DF2, r²SCAN+rVV10, optB88-vdW and RPBE. The cycles already deposit from 898 K in optB88-vdW (solid MoC) and 748 K in RPBE (solid Mo2C), and only the favouring of that solid keeps this from counting. How much of it would form wasn't calculated. As the precursor lands, a ligand already lets go of much of its hold on the metal, so its binding includes that, and its first barriers aren't those of the whole molecule. Whether a search finds such a form is partly chance, and can make similar precursors' binding differ by over 2 eV. The precursor's carbon has no sink in the model's main runs, so any that stays shuts the face, and limits the growth by assumption. A lack of deposition by the precursor alone, or a window's upper end, is therefore no sign that it's stable. In the other limit, if its carbon can also become graphite with no barrier, which may be too easy, the precursor alone first goes on depositing at 75 °C in rev-vdW-DF2. Only bare C atoms and chains become graphite, so any other fragments can jam the face, and delay that by over 100 K."}, {"member": "MoHCp(CO)3", "note": "None up to 923 K in rev-vdW-DF2, r²SCAN+rVV10, optB88-vdW and RPBE. How much of it would form wasn't calculated. The precursor's carbon has no sink in the model's main runs, so any that stays shuts the face, and limits the growth by assumption. A lack of deposition by the precursor alone, or a window's upper end, is therefore no sign that it's stable. In the other limit, if its carbon can also become graphite with no barrier, which may be too easy, the precursor alone first goes on depositing at 250 °C in rev-vdW-DF2. Only bare C atoms and chains become graphite, so any other fragments can jam the face, and delay that by over 100 K."}, {"member": "MoI4", "note": "MoI3 leaves as fast as its vapour pressure in the model allows at 400 to 425 °C in rev-vdW-DF2; 425 to 525 °C in r²SCAN+rVV10; 425 to 450 °C in optB88-vdW. That rate is an upper bound, and the pressure can be several powers of ten off, so any etching, onset or end of growth there is unsure. In rev-vdW-DF2 MoI4's dose is over 10,000 times its vapour pressure at 50 to 75 °C, so it would probably just condense there. The model doesn't let it, so any growth there may be false.", "rev-vdW-DF2": 523.0, "optB88-vdW": 548.0, "RPBE": 448.0}, {"member": "MoO2(acac)2", "note": "None up to 923 K in rev-vdW-DF2, r²SCAN+rVV10, optB88-vdW and RPBE. The cycles already deposit from 923 K in rev-vdW-DF2 (solid MoC) and 873 K in optB88-vdW (solid C), and only the favouring of that solid keeps this from counting. How much of it would form wasn't calculated. The precursor's carbon has no sink in the model's main runs, so any that stays shuts the face, and limits the growth by assumption. A lack of deposition by the precursor alone, or a window's upper end, is therefore no sign that it's stable. In the other limit, if its carbon can also become graphite with no barrier, which may be too easy, the precursor alone first goes on depositing at 625 °C in rev-vdW-DF2. Only bare C atoms and chains become graphite, so any other fragments can jam the face, and delay that by over 100 K."}, {"member": "MoO2Br2", "note": "None up to 923 K in rev-vdW-DF2, r²SCAN+rVV10, optB88-vdW and RPBE. Near or below the simulated amounts of O*, DFT's layers rebuild the face or react, so their saturation is unsure, and a real face may go on reacting."}, {"member": "MoO2Cl2", "note": "None up to 923 K in rev-vdW-DF2, r²SCAN+rVV10, optB88-vdW and RPBE. Near or below the simulated amounts of O*, DFT's layers rebuild the face or react, so their saturation is unsure, and a real face may go on reacting."}, {"member": "MoO2F2", "note": "None up to 923 K in rev-vdW-DF2, r²SCAN+rVV10, optB88-vdW and RPBE. Near or below the simulated amounts of O*, DFT's layers rebuild the face or react, so their saturation is unsure, and a real face may go on reacting."}, {"member": "MoO2I2", "note": "None up to 923 K in rev-vdW-DF2, r²SCAN+rVV10, optB88-vdW and RPBE. In rev-vdW-DF2 MoO2I2's dose is over 10,000 times its vapour pressure at 50 to 75 °C, so it would probably just condense there. The model doesn't let it, so any growth there may be false. Near or below the simulated amounts of O*, DFT's layers rebuild the face or react, so their saturation is unsure, and a real face may go on reacting."}, {"member": "MoOCl3", "note": "None up to 923 K in r²SCAN+rVV10. MoCl3 or MoCl4 or MoOCl2 leaves as fast as its vapour pressure in the model allows at 50 to 150 and 350 to 375 °C in optB88-vdW. That rate is an upper bound, and the pressure can be several powers of ten off, so any etching, onset or end of growth there is unsure. Growth counts as self-limited at 425 to 650 °C in rev-vdW-DF2; 400 to 575 °C in optB88-vdW, though it's unlimited at a lower temperature. Only thresholds tell the two apart, so it may still rise in step with the dose. Up to 400 °C the film is etched as MoCl4 in only some functionals (350 to 400 °C in RPBE), so that may be their error. Near or below the simulated amounts of O*, DFT's layers rebuild the face or react, so their saturation is unsure, and a real face may go on reacting.", "rev-vdW-DF2": 548.0}, {"member": "MoOCl4", "note": "None up to 923 K in rev-vdW-DF2, r²SCAN+rVV10, optB88-vdW and RPBE. Near or below the simulated amounts of O*, DFT's layers rebuild the face or react, so their saturation is unsure, and a real face may go on reacting."}, {"member": "MoOF4", "note": "At 350 °C rev-vdW-DF2 favours solid MoO2 after MoOF4, by 0.13 eV an atom. The model keeps such atoms on top, for another dose to remove, so a real film may be less pure, or that solid. Near or below the simulated amounts of O*, DFT's layers rebuild the face or react, so their saturation is unsure, and a real face may go on reacting.", "RPBE": 523.0}]}, {"quantity": "the lowest temperature at which the precursor by itself goes on depositing its metal, or a carbide, nitride, oxide or phosphide of it, in K", "methods_and_checks": ["Our own mean-field simulations of thermal ALD on one face of the film, every 25 °C from 50 to 650 °C, with rate constants from plane-wave DFT: rev-vdW-DF2's structures and vibrations, and each functional's single points. Doses are 10 Pa of the precursor for 2 s and 100 Pa of each co-reactant for 10 s. optB88-vdW is close kin to rev-vdW-DF2, and RPBE has no dispersion, which can give a molecule a false barrier to landing. The model has only the film's own surface and buries free carbon only where a quantity says so, so it can miss the decomposition that ends a real window. It assumes that by-products never return, so that an uphill cycle can run, that a dose of Si or B limits itself, and that just one layer of a compound film can react in a cycle, and mixes freely. It also assumes that H and a co-reactant's own species don't crowd the precursor's, though in DFT's layers they do. Many windows rest on that, so a note gives rev-vdW-DF2's value with shared crowding where it differs. Each cycle has its own list of steps, whose choice can change a carbon-bearing precursor's growth hundreds of times, and decide whether there is any. A full layer can jam, since a step's products need their whole size in it, which can give a false lack of growth. Growth can be very sensitive to those sizes: making one residue 7% smaller cut one cycle's a hundredfold, and giving fragments that differ only in H their own sizes, in place of one, moved some onsets by over 200 K, in several functionals alike. Growth counts as the film's where it's near its composition, the precursor doesn't go on depositing with its residues, and no one foreign solid stays favoured, with over one atom a nm² of its foreign elements on the face, through all the doses (in unlimited growth, the precursor's) of the last cycle, or of most of the last ones where they swing. One usually is after some dose, so a real film may be impure. Growth doesn't count as self-limited where a longer dose of the precursor, or of a co-reactant with Al or Zn, was found to raise the deposit steeply, to several layers. All four functionals put every checked deposition from a halide, a carbonyl or RuO4 too far uphill, by about half of its enthalpy's mean size, so a lack of growth, or etching, may be false even where they agree. This model missed our pass mark against published processes (70% of each outcome right, and temperatures within 50 K, better than guessing their median and 75% in order). So did an earlier version, whose cases guided its changes. It ran at its own doses, on flat faces, and is fitted to no case, but wasn't built blind to any. Growth counted, self-limited or not, at any temperature that the paper tried, unless one foreign solid stayed favoured. The figures are rev-vdW-DF2's. Its new cases are too few for a pass. Of 6 processes that grew the metal, it grew it in 3, but all of those are just old cases with one more dose. In 6 that grew an oxide or a nitride, it grew no metal, but nothing else either. For 7 precursors, its temperatures of decomposition were a mean 219 K from the published ones (42% of the absolute temperature; +162 K with its sign), or 120 K (23%; +40 K) if their carbon can become graphite, against 85 K for guessing their median. Many of the published ones are only upper bounds, and one is disputed. On the old cases, which are no test of the changes, it grew the metal in 19 of the 24 that did (RPBE in 4, and rev-vdW-DF2 in 2 if every adsorbate crowds every other), and wrongly in 3 of the 11 that didn't. It was off by 78 K (16%; +58 K) in 18 lowest reported temperatures of growth, against 47 K for guessing, and by 267 K (50%; +255 K) in 8 of decomposition, or 126 K (24%; +37 K) with graphite, against 86 K. Temperatures outside 50 to 650 °C count as those ends, and without graphite 9 of the 15 precursors didn't decompose below 650 °C. Most of the processes that grew the metal burn the ligands of Ru, Rh or Ir, and none confirms the model's growth from a chloride, or of a silicide or an aluminide. The model also missed our pass mark on published processes for Co, Cu, Ni, Pt, W and four nitrides, with no silicide or aluminide among them. They were listed beforehand, but the model was then changed after runs on closely related cycles, and a few weren't calculated. In rev-vdW-DF2 it grew the metal in 13 of 15 that did (7 if every adsorbate crowds every other, and 4 in RPBE), though two of those were only a Cu precursor's own decomposition. The count stayed at 13 until more of nitrogen's steps were added, which made it 14, but that came after these results had been seen, so the gain is no test. It grew the metal in just 2 of 12 more that had been set aside as poorer tests. It grew a conducting nitride in 2 of 10 that did, and only from 450 °C. Of 28 that gave an oxide, another nitride or nothing, it wrongly grew the conductor in 11 (4 with that crowding), and nothing in 14. With O₂ or O₃ as the only co-reactant, all 12 processes of Co, Cu, Ni and W really gave oxides, but it gave the metal in 7. It was off by a mean 122 K (23% of the absolute temperature; +89 K with its sign) in 11 lowest reported temperatures of growth, most of all on the nitrides, against 79 K for guessing their median. In 11 temperatures of decomposition, many only bounds and none on Cu or Ni, it was off by 264 K (51%; +264 K), or 135 K (26%; +84 K) with graphite, against 66 K. Those figures count as 650 °C the 2 that didn't grow below that, and the 7 that didn't decompose (1 with graphite)."], "members": [{"member": "Mo((CH3)3CN)2(N(CH3)2)2", "note": "No temperature can be given in rev-vdW-DF2, r²SCAN+rVV10, optB88-vdW and RPBE. The precursor's carbon has no sink in the model's main runs, so any that stays shuts the face, and limits the growth by assumption. A lack of deposition by the precursor alone, or a window's upper end, is therefore no sign that it's stable. In the other limit, if its carbon can also become graphite with no barrier, which may be too easy, the precursor alone first goes on depositing at 550 °C in rev-vdW-DF2. Only bare C atoms and chains become graphite, so any other fragments can jam the face, and delay that by over 100 K."}, {"member": "Mo((CH3)3CN)2Cl2", "note": "No temperature can be given in rev-vdW-DF2, r²SCAN+rVV10, optB88-vdW and RPBE. The precursor's carbon has no sink in the model's main runs, so any that stays shuts the face, and limits the growth by assumption. A lack of deposition by the precursor alone, or a window's upper end, is therefore no sign that it's stable. In the other limit, if its carbon can also become graphite with no barrier, which may be too easy, the precursor alone first goes on depositing at 625 °C in rev-vdW-DF2. Only bare C atoms and chains become graphite, so any other fragments can jam the face, and delay that by over 100 K."}, {"member": "Mo(C6H6)(CO)3", "note": "The precursor's carbon has no sink in the model's main runs, so any that stays shuts the face, and limits the growth by assumption. A lack of deposition by the precursor alone, or a window's upper end, is therefore no sign that it's stable. In the other limit, if its carbon can also become graphite with no barrier, which may be too easy, the precursor alone first goes on depositing at 225 °C in rev-vdW-DF2. Only bare C atoms and chains become graphite, so any other fragments can jam the face, and delay that by over 100 K.", "rev-vdW-DF2": 648.0, "optB88-vdW": 523.0, "RPBE": 398.0}, {"member": "Mo(C6H6)2", "note": "Perhaps lower in RPBE. The precursor's carbon has no sink in the model's main runs, so any that stays shuts the face, and limits the growth by assumption. A lack of deposition by the precursor alone, or a window's upper end, is therefore no sign that it's stable. In the other limit, if its carbon can also become graphite with no barrier, which may be too easy, the precursor alone first goes on depositing at 150 °C in rev-vdW-DF2. Only bare C atoms and chains become graphite, so any other fragments can jam the face, and delay that by over 100 K."}, {"member": "Mo(CH2CHCH2)4", "note": "No temperature can be given in rev-vdW-DF2, r²SCAN+rVV10, optB88-vdW and RPBE. As the precursor lands, a ligand already lets go of much of its hold on the metal, so its binding includes that, and its first barriers aren't those of the whole molecule. Whether a search finds such a form is partly chance, and can make similar precursors' binding differ by over 2 eV. The precursor's carbon has no sink in the model's main runs, so any that stays shuts the face, and limits the growth by assumption. A lack of deposition by the precursor alone, or a window's upper end, is therefore no sign that it's stable. In the other limit, if its carbon can also become graphite with no barrier, which may be too easy, the precursor alone first goes on depositing at 225 °C in rev-vdW-DF2. Only bare C atoms and chains become graphite, so any other fragments can jam the face, and delay that by over 100 K."}, {"member": "Mo(CH2CHCH2)Cp(CO)2", "note": "No temperature can be given in rev-vdW-DF2, r²SCAN+rVV10, optB88-vdW and RPBE. As the precursor lands, a ligand already lets go of much of its hold on the metal, so its binding includes that, and its first barriers aren't those of the whole molecule. Whether a search finds such a form is partly chance, and can make similar precursors' binding differ by over 2 eV. The precursor's carbon has no sink in the model's main runs, so any that stays shuts the face, and limits the growth by assumption. A lack of deposition by the precursor alone, or a window's upper end, is therefore no sign that it's stable. In the other limit, if its carbon can also become graphite with no barrier, which may be too easy, the precursor alone first goes on depositing at 525 °C in rev-vdW-DF2. Only bare C atoms and chains become graphite, so any other fragments can jam the face, and delay that by over 100 K."}, {"member": "Mo(CH2CHCHCH2)3", "note": "No temperature can be given in rev-vdW-DF2, r²SCAN+rVV10, optB88-vdW and RPBE. As the precursor lands, a ligand already lets go of much of its hold on the metal, so its binding includes that, and its first barriers aren't those of the whole molecule. Whether a search finds such a form is partly chance, and can make similar precursors' binding differ by over 2 eV. The precursor's carbon has no sink in the model's main runs, so any that stays shuts the face, and limits the growth by assumption. A lack of deposition by the precursor alone, or a window's upper end, is therefore no sign that it's stable. In the other limit, if its carbon can also become graphite with no barrier, which may be too easy, the precursor alone first goes on depositing at 125 °C in rev-vdW-DF2. Only bare C atoms and chains become graphite, so any other fragments can jam the face, and delay that by over 100 K."}, {"member": "Mo(CO)6", "note": "Perhaps lower in RPBE. The precursor's carbon has no sink in the model's main runs, so any that stays shuts the face, and limits the growth by assumption. A lack of deposition by the precursor alone, or a window's upper end, is therefore no sign that it's stable. In the other limit, if its carbon can also become graphite with no barrier, which may be too easy, the precursor alone first goes on depositing at 125 °C in rev-vdW-DF2. Only bare C atoms and chains become graphite, so any other fragments can jam the face, and delay that by over 100 K.", "rev-vdW-DF2": 398.0, "r²SCAN+rVV10": 423.0, "optB88-vdW": 398.0}, {"member": "Mo(N(CH3)2)4", "note": "No temperature can be given in rev-vdW-DF2, r²SCAN+rVV10, optB88-vdW and RPBE. The precursor's carbon has no sink in the model's main runs, so any that stays shuts the face, and limits the growth by assumption. A lack of deposition by the precursor alone, or a window's upper end, is therefore no sign that it's stable. In the other limit, if its carbon can also become graphite with no barrier, which may be too easy, the precursor alone first goes on depositing at 525 °C in rev-vdW-DF2. Only bare C atoms and chains become graphite, so any other fragments can jam the face, and delay that by over 100 K."}, {"member": "Mo(PF3)6", "note": "None up to 923 K in rev-vdW-DF2, r²SCAN+rVV10, optB88-vdW and RPBE."}, {"member": "Mo(PhEt)2", "note": "No temperature can be given in r²SCAN+rVV10 and RPBE. With shared crowding, 873 K. The precursor's carbon has no sink in the model's main runs, so any that stays shuts the face, and limits the growth by assumption. A lack of deposition by the precursor alone, or a window's upper end, is therefore no sign that it's stable. In the other limit, if its carbon can also become graphite with no barrier, which may be too easy, the precursor alone first goes on depositing at 200 °C in rev-vdW-DF2. Only bare C atoms and chains become graphite, so any other fragments can jam the face, and delay that by over 100 K.", "rev-vdW-DF2": 923.0, "optB88-vdW": 898.0}, {"member": "Mo(PhMe)2", "note": "No temperature can be given in rev-vdW-DF2, r²SCAN+rVV10, optB88-vdW and RPBE. The precursor's carbon has no sink in the model's main runs, so any that stays shuts the face, and limits the growth by assumption. A lack of deposition by the precursor alone, or a window's upper end, is therefore no sign that it's stable. In the other limit, if its carbon can also become graphite with no barrier, which may be too easy, the precursor alone first goes on depositing at 100 °C in rev-vdW-DF2. Only bare C atoms and chains become graphite, so any other fragments can jam the face, and delay that by over 100 K."}, {"member": "Mo(acac)3", "note": "No temperature can be given in rev-vdW-DF2, r²SCAN+rVV10, optB88-vdW and RPBE. As the precursor lands, a ligand already lets go of much of its hold on the metal, so its binding includes that, and its first barriers aren't those of the whole molecule. Whether a search finds such a form is partly chance, and can make similar precursors' binding differ by over 2 eV. The precursor's carbon has no sink in the model's main runs, so any that stays shuts the face, and limits the growth by assumption. A lack of deposition by the precursor alone, or a window's upper end, is therefore no sign that it's stable. In the other limit, if its carbon can also become graphite with no barrier, which may be too easy, the precursor alone first goes on depositing at 625 °C in rev-vdW-DF2. Only bare C atoms and chains become graphite, so any other fragments can jam the face, and delay that by over 100 K."}, {"member": "MoBr4", "note": "None up to 923 K in RPBE.", "rev-vdW-DF2": 723.0, "r²SCAN+rVV10": 823.0, "optB88-vdW": 748.0}, {"member": "MoCl4", "note": "None up to 923 K in rev-vdW-DF2, r²SCAN+rVV10, optB88-vdW and RPBE."}, {"member": "MoCl5", "note": "None up to 923 K in rev-vdW-DF2, r²SCAN+rVV10, optB88-vdW and RPBE. MoCl4 leaves as fast as its vapour pressure in the model allows at 50 °C in optB88-vdW. That rate is an upper bound, and the pressure can be several powers of ten off, so any etching, onset or end of growth there is unsure."}, {"member": "MoCp(CO)2(NO)", "note": "No temperature can be given in rev-vdW-DF2, r²SCAN+rVV10, optB88-vdW and RPBE. The precursor's carbon has no sink in the model's main runs, so any that stays shuts the face, and limits the growth by assumption. A lack of deposition by the precursor alone, or a window's upper end, is therefore no sign that it's stable. In the other limit, if its carbon can also become graphite with no barrier, which may be too easy, the precursor alone first goes on depositing at 575 °C in rev-vdW-DF2. Only bare C atoms and chains become graphite, so any other fragments can jam the face, and delay that by over 100 K."}, {"member": "MoCp2Cl2", "note": "No temperature can be given in rev-vdW-DF2, r²SCAN+rVV10, optB88-vdW and RPBE. As the precursor lands, a ligand already lets go of much of its hold on the metal, so its binding includes that, and its first barriers aren't those of the whole molecule. Whether a search finds such a form is partly chance, and can make similar precursors' binding differ by over 2 eV. The precursor's carbon has no sink in the model's main runs, so any that stays shuts the face, and limits the growth by assumption. A lack of deposition by the precursor alone, or a window's upper end, is therefore no sign that it's stable. In the other limit, if its carbon can also become graphite with no barrier, which may be too easy, the precursor alone first goes on depositing at 400 °C in rev-vdW-DF2. Only bare C atoms and chains become graphite, so any other fragments can jam the face, and delay that by over 100 K."}, {"member": "MoF5", "note": "None up to 923 K in rev-vdW-DF2 and RPBE. MoF4 leaves as fast as its vapour pressure in the model allows at 100 °C in rev-vdW-DF2; 175 to 225 °C in r²SCAN+rVV10; 150 to 175 °C in optB88-vdW. That rate is an upper bound, and the pressure can be several powers of ten off, so any etching, onset or end of growth there is unsure.", "r²SCAN+rVV10": 448.0, "optB88-vdW": 423.0}, {"member": "MoF6", "note": "None up to 923 K in rev-vdW-DF2, r²SCAN+rVV10, optB88-vdW and RPBE."}, {"member": "MoH2(EtCp)2", "note": "No temperature can be given in rev-vdW-DF2, r²SCAN+rVV10 and optB88-vdW. As the precursor lands, a ligand already lets go of much of its hold on the metal, so its binding includes that, and its first barriers aren't those of the whole molecule. Whether a search finds such a form is partly chance, and can make similar precursors' binding differ by over 2 eV. The precursor's carbon has no sink in the model's main runs, so any that stays shuts the face, and limits the growth by assumption. A lack of deposition by the precursor alone, or a window's upper end, is therefore no sign that it's stable. In the other limit, if its carbon can also become graphite with no barrier, which may be too easy, the precursor alone first goes on depositing at 200 °C in rev-vdW-DF2. Only bare C atoms and chains become graphite, so any other fragments can jam the face, and delay that by over 100 K.", "RPBE": 398.0}, {"member": "MoH2Cp2", "note": "No temperature can be given in rev-vdW-DF2, r²SCAN+rVV10, optB88-vdW and RPBE. As the precursor lands, a ligand already lets go of much of its hold on the metal, so its binding includes that, and its first barriers aren't those of the whole molecule. Whether a search finds such a form is partly chance, and can make similar precursors' binding differ by over 2 eV. The precursor's carbon has no sink in the model's main runs, so any that stays shuts the face, and limits the growth by assumption. A lack of deposition by the precursor alone, or a window's upper end, is therefore no sign that it's stable. In the other limit, if its carbon can also become graphite with no barrier, which may be too easy, the precursor alone first goes on depositing at 75 °C in rev-vdW-DF2. Only bare C atoms and chains become graphite, so any other fragments can jam the face, and delay that by over 100 K."}, {"member": "MoHCp(CO)3", "note": "No temperature can be given in rev-vdW-DF2, r²SCAN+rVV10 and optB88-vdW. The precursor's carbon has no sink in the model's main runs, so any that stays shuts the face, and limits the growth by assumption. A lack of deposition by the precursor alone, or a window's upper end, is therefore no sign that it's stable. In the other limit, if its carbon can also become graphite with no barrier, which may be too easy, the precursor alone first goes on depositing at 250 °C in rev-vdW-DF2. Only bare C atoms and chains become graphite, so any other fragments can jam the face, and delay that by over 100 K.", "RPBE": 523.0}, {"member": "MoI4", "note": "MoI3 leaves as fast as its vapour pressure in the model allows at 400 to 425 °C in rev-vdW-DF2; 425 to 525 °C in r²SCAN+rVV10; 425 to 450 °C in optB88-vdW. That rate is an upper bound, and the pressure can be several powers of ten off, so any etching, onset or end of growth there is unsure. In rev-vdW-DF2 MoI4's dose is over 10,000 times its vapour pressure at 50 to 75 °C, so it would probably just condense there. The model doesn't let it, so any growth there may be false.", "rev-vdW-DF2": 523.0, "optB88-vdW": 548.0, "RPBE": 448.0}, {"member": "MoO2(acac)2", "note": "No temperature can be given in rev-vdW-DF2, r²SCAN+rVV10, optB88-vdW and RPBE. The precursor's carbon has no sink in the model's main runs, so any that stays shuts the face, and limits the growth by assumption. A lack of deposition by the precursor alone, or a window's upper end, is therefore no sign that it's stable. In the other limit, if its carbon can also become graphite with no barrier, which may be too easy, the precursor alone first goes on depositing at 625 °C in rev-vdW-DF2. Only bare C atoms and chains become graphite, so any other fragments can jam the face, and delay that by over 100 K."}, {"member": "MoO2Br2", "note": "None up to 923 K in rev-vdW-DF2, r²SCAN+rVV10, optB88-vdW and RPBE. Near or below the simulated amounts of O*, DFT's layers rebuild the face or react, so their saturation is unsure, and a real face may go on reacting."}, {"member": "MoO2Cl2", "note": "None up to 923 K in rev-vdW-DF2, r²SCAN+rVV10, optB88-vdW and RPBE. Near or below the simulated amounts of O*, DFT's layers rebuild the face or react, so their saturation is unsure, and a real face may go on reacting."}, {"member": "MoO2F2", "note": "None up to 923 K in rev-vdW-DF2, r²SCAN+rVV10, optB88-vdW and RPBE. Near or below the simulated amounts of O*, DFT's layers rebuild the face or react, so their saturation is unsure, and a real face may go on reacting."}, {"member": "MoO2I2", "note": "None up to 923 K in rev-vdW-DF2, r²SCAN+rVV10, optB88-vdW and RPBE. In rev-vdW-DF2 MoO2I2's dose is over 10,000 times its vapour pressure at 50 to 75 °C, so it would probably just condense there. The model doesn't let it, so any growth there may be false. Near or below the simulated amounts of O*, DFT's layers rebuild the face or react, so their saturation is unsure, and a real face may go on reacting."}, {"member": "MoOCl3", "note": "None up to 923 K in r²SCAN+rVV10, optB88-vdW and RPBE. MoCl3 or MoCl4 or MoOCl2 leaves as fast as its vapour pressure in the model allows at 50 to 150 and 350 to 375 °C in optB88-vdW. That rate is an upper bound, and the pressure can be several powers of ten off, so any etching, onset or end of growth there is unsure. Near or below the simulated amounts of O*, DFT's layers rebuild the face or react, so their saturation is unsure, and a real face may go on reacting.", "rev-vdW-DF2": 648.0}, {"member": "MoOCl4", "note": "None up to 923 K in rev-vdW-DF2, r²SCAN+rVV10, optB88-vdW and RPBE. Near or below the simulated amounts of O*, DFT's layers rebuild the face or react, so their saturation is unsure, and a real face may go on reacting."}, {"member": "MoOF4", "note": "None up to 923 K in rev-vdW-DF2, r²SCAN+rVV10, optB88-vdW and RPBE. Near or below the simulated amounts of O*, DFT's layers rebuild the face or react, so their saturation is unsure, and a real face may go on reacting."}]}, {"quantity": "the lowest temperature at which one dose of the precursor by itself leaves a C atom a nm² in broken ligands, in K", "methods_and_checks": ["Our own mean-field simulations of thermal ALD on one face of the film, every 25 °C from 50 to 650 °C, with rate constants from plane-wave DFT: rev-vdW-DF2's structures and vibrations, and each functional's single points. Doses are 10 Pa of the precursor for 2 s and 100 Pa of each co-reactant for 10 s. optB88-vdW is close kin to rev-vdW-DF2, and RPBE has no dispersion, which can give a molecule a false barrier to landing. The model has only the film's own surface and buries free carbon only where a quantity says so, so it can miss the decomposition that ends a real window. It assumes that by-products never return, so that an uphill cycle can run, that a dose of Si or B limits itself, and that just one layer of a compound film can react in a cycle, and mixes freely. It also assumes that H and a co-reactant's own species don't crowd the precursor's, though in DFT's layers they do. Many windows rest on that, so a note gives rev-vdW-DF2's value with shared crowding where it differs. Each cycle has its own list of steps, whose choice can change a carbon-bearing precursor's growth hundreds of times, and decide whether there is any. A full layer can jam, since a step's products need their whole size in it, which can give a false lack of growth. Growth can be very sensitive to those sizes: making one residue 7% smaller cut one cycle's a hundredfold, and giving fragments that differ only in H their own sizes, in place of one, moved some onsets by over 200 K, in several functionals alike. Growth counts as the film's where it's near its composition, the precursor doesn't go on depositing with its residues, and no one foreign solid stays favoured, with over one atom a nm² of its foreign elements on the face, through all the doses (in unlimited growth, the precursor's) of the last cycle, or of most of the last ones where they swing. One usually is after some dose, so a real film may be impure. Growth doesn't count as self-limited where a longer dose of the precursor, or of a co-reactant with Al or Zn, was found to raise the deposit steeply, to several layers. All four functionals put every checked deposition from a halide, a carbonyl or RuO4 too far uphill, by about half of its enthalpy's mean size, so a lack of growth, or etching, may be false even where they agree. This model missed our pass mark against published processes (70% of each outcome right, and temperatures within 50 K, better than guessing their median and 75% in order). So did an earlier version, whose cases guided its changes. It ran at its own doses, on flat faces, and is fitted to no case, but wasn't built blind to any. Growth counted, self-limited or not, at any temperature that the paper tried, unless one foreign solid stayed favoured. The figures are rev-vdW-DF2's. Its new cases are too few for a pass. Of 6 processes that grew the metal, it grew it in 3, but all of those are just old cases with one more dose. In 6 that grew an oxide or a nitride, it grew no metal, but nothing else either. For 7 precursors, its temperatures of decomposition were a mean 219 K from the published ones (42% of the absolute temperature; +162 K with its sign), or 120 K (23%; +40 K) if their carbon can become graphite, against 85 K for guessing their median. Many of the published ones are only upper bounds, and one is disputed. On the old cases, which are no test of the changes, it grew the metal in 19 of the 24 that did (RPBE in 4, and rev-vdW-DF2 in 2 if every adsorbate crowds every other), and wrongly in 3 of the 11 that didn't. It was off by 78 K (16%; +58 K) in 18 lowest reported temperatures of growth, against 47 K for guessing, and by 267 K (50%; +255 K) in 8 of decomposition, or 126 K (24%; +37 K) with graphite, against 86 K. Temperatures outside 50 to 650 °C count as those ends, and without graphite 9 of the 15 precursors didn't decompose below 650 °C. Most of the processes that grew the metal burn the ligands of Ru, Rh or Ir, and none confirms the model's growth from a chloride, or of a silicide or an aluminide. The model also missed our pass mark on published processes for Co, Cu, Ni, Pt, W and four nitrides, with no silicide or aluminide among them. They were listed beforehand, but the model was then changed after runs on closely related cycles, and a few weren't calculated. In rev-vdW-DF2 it grew the metal in 13 of 15 that did (7 if every adsorbate crowds every other, and 4 in RPBE), though two of those were only a Cu precursor's own decomposition. The count stayed at 13 until more of nitrogen's steps were added, which made it 14, but that came after these results had been seen, so the gain is no test. It grew the metal in just 2 of 12 more that had been set aside as poorer tests. It grew a conducting nitride in 2 of 10 that did, and only from 450 °C. Of 28 that gave an oxide, another nitride or nothing, it wrongly grew the conductor in 11 (4 with that crowding), and nothing in 14. With O₂ or O₃ as the only co-reactant, all 12 processes of Co, Cu, Ni and W really gave oxides, but it gave the metal in 7. It was off by a mean 122 K (23% of the absolute temperature; +89 K with its sign) in 11 lowest reported temperatures of growth, most of all on the nitrides, against 79 K for guessing their median. In 11 temperatures of decomposition, many only bounds and none on Cu or Ni, it was off by 264 K (51%; +264 K), or 135 K (26%; +84 K) with graphite, against 66 K. Those figures count as 650 °C the 2 that didn't grow below that, and the 7 that didn't decompose (1 with graphite)."], "members": [{"member": "Mo((CH3)3CN)2(N(CH3)2)2", "note": "None up to 923 K in RPBE. Perhaps lower in rev-vdW-DF2, r²SCAN+rVV10 and optB88-vdW. The precursor's carbon has no sink in the model's main runs, so any that stays shuts the face, and limits the growth by assumption. A lack of deposition by the precursor alone, or a window's upper end, is therefore no sign that it's stable. In the other limit, if its carbon can also become graphite with no barrier, which may be too easy, the precursor alone first goes on depositing at 550 °C in rev-vdW-DF2. Only bare C atoms and chains become graphite, so any other fragments can jam the face, and delay that by over 100 K."}, {"member": "Mo((CH3)3CN)2Cl2", "note": "Perhaps lower in rev-vdW-DF2, r²SCAN+rVV10, optB88-vdW and RPBE. The precursor's carbon has no sink in the model's main runs, so any that stays shuts the face, and limits the growth by assumption. A lack of deposition by the precursor alone, or a window's upper end, is therefore no sign that it's stable. In the other limit, if its carbon can also become graphite with no barrier, which may be too easy, the precursor alone first goes on depositing at 625 °C in rev-vdW-DF2. Only bare C atoms and chains become graphite, so any other fragments can jam the face, and delay that by over 100 K."}, {"member": "Mo(C6H6)(CO)3", "note": "The precursor's carbon has no sink in the model's main runs, so any that stays shuts the face, and limits the growth by assumption. A lack of deposition by the precursor alone, or a window's upper end, is therefore no sign that it's stable. In the other limit, if its carbon can also become graphite with no barrier, which may be too easy, the precursor alone first goes on depositing at 225 °C in rev-vdW-DF2. Only bare C atoms and chains become graphite, so any other fragments can jam the face, and delay that by over 100 K.", "rev-vdW-DF2": 473.0, "r²SCAN+rVV10": 498.0, "optB88-vdW": 473.0, "RPBE": 373.0}, {"member": "Mo(C6H6)2", "note": "Perhaps lower in rev-vdW-DF2, r²SCAN+rVV10, optB88-vdW and RPBE. The precursor's carbon has no sink in the model's main runs, so any that stays shuts the face, and limits the growth by assumption. A lack of deposition by the precursor alone, or a window's upper end, is therefore no sign that it's stable. In the other limit, if its carbon can also become graphite with no barrier, which may be too easy, the precursor alone first goes on depositing at 150 °C in rev-vdW-DF2. Only bare C atoms and chains become graphite, so any other fragments can jam the face, and delay that by over 100 K."}, {"member": "Mo(CH2CHCH2)4", "note": "Perhaps lower in rev-vdW-DF2, r²SCAN+rVV10, optB88-vdW and RPBE. As the precursor lands, a ligand already lets go of much of its hold on the metal, so its binding includes that, and its first barriers aren't those of the whole molecule. Whether a search finds such a form is partly chance, and can make similar precursors' binding differ by over 2 eV. The precursor's carbon has no sink in the model's main runs, so any that stays shuts the face, and limits the growth by assumption. A lack of deposition by the precursor alone, or a window's upper end, is therefore no sign that it's stable. In the other limit, if its carbon can also become graphite with no barrier, which may be too easy, the precursor alone first goes on depositing at 225 °C in rev-vdW-DF2. Only bare C atoms and chains become graphite, so any other fragments can jam the face, and delay that by over 100 K."}, {"member": "Mo(CH2CHCH2)Cp(CO)2", "note": "Perhaps lower in rev-vdW-DF2, r²SCAN+rVV10, optB88-vdW and RPBE. As the precursor lands, a ligand already lets go of much of its hold on the metal, so its binding includes that, and its first barriers aren't those of the whole molecule. Whether a search finds such a form is partly chance, and can make similar precursors' binding differ by over 2 eV. The precursor's carbon has no sink in the model's main runs, so any that stays shuts the face, and limits the growth by assumption. A lack of deposition by the precursor alone, or a window's upper end, is therefore no sign that it's stable. In the other limit, if its carbon can also become graphite with no barrier, which may be too easy, the precursor alone first goes on depositing at 525 °C in rev-vdW-DF2. Only bare C atoms and chains become graphite, so any other fragments can jam the face, and delay that by over 100 K."}, {"member": "Mo(CH2CHCHCH2)3", "note": "Perhaps lower in rev-vdW-DF2, r²SCAN+rVV10, optB88-vdW and RPBE. As the precursor lands, a ligand already lets go of much of its hold on the metal, so its binding includes that, and its first barriers aren't those of the whole molecule. Whether a search finds such a form is partly chance, and can make similar precursors' binding differ by over 2 eV. The precursor's carbon has no sink in the model's main runs, so any that stays shuts the face, and limits the growth by assumption. A lack of deposition by the precursor alone, or a window's upper end, is therefore no sign that it's stable. In the other limit, if its carbon can also become graphite with no barrier, which may be too easy, the precursor alone first goes on depositing at 125 °C in rev-vdW-DF2. Only bare C atoms and chains become graphite, so any other fragments can jam the face, and delay that by over 100 K."}, {"member": "Mo(CO)6", "note": "The precursor's carbon has no sink in the model's main runs, so any that stays shuts the face, and limits the growth by assumption. A lack of deposition by the precursor alone, or a window's upper end, is therefore no sign that it's stable. In the other limit, if its carbon can also become graphite with no barrier, which may be too easy, the precursor alone first goes on depositing at 125 °C in rev-vdW-DF2. Only bare C atoms and chains become graphite, so any other fragments can jam the face, and delay that by over 100 K.", "rev-vdW-DF2": 473.0, "r²SCAN+rVV10": 523.0, "optB88-vdW": 448.0, "RPBE": 398.0}, {"member": "Mo(N(CH3)2)4", "note": "Perhaps lower in rev-vdW-DF2, r²SCAN+rVV10, optB88-vdW and RPBE. The precursor's carbon has no sink in the model's main runs, so any that stays shuts the face, and limits the growth by assumption. A lack of deposition by the precursor alone, or a window's upper end, is therefore no sign that it's stable. In the other limit, if its carbon can also become graphite with no barrier, which may be too easy, the precursor alone first goes on depositing at 525 °C in rev-vdW-DF2. Only bare C atoms and chains become graphite, so any other fragments can jam the face, and delay that by over 100 K."}, {"member": "Mo(PhEt)2", "note": "None up to 923 K in RPBE. Perhaps lower in rev-vdW-DF2, r²SCAN+rVV10 and optB88-vdW. The precursor's carbon has no sink in the model's main runs, so any that stays shuts the face, and limits the growth by assumption. A lack of deposition by the precursor alone, or a window's upper end, is therefore no sign that it's stable. In the other limit, if its carbon can also become graphite with no barrier, which may be too easy, the precursor alone first goes on depositing at 200 °C in rev-vdW-DF2. Only bare C atoms and chains become graphite, so any other fragments can jam the face, and delay that by over 100 K."}, {"member": "Mo(PhMe)2", "note": "None up to 923 K in RPBE. Perhaps lower in rev-vdW-DF2, r²SCAN+rVV10 and optB88-vdW. The precursor's carbon has no sink in the model's main runs, so any that stays shuts the face, and limits the growth by assumption. A lack of deposition by the precursor alone, or a window's upper end, is therefore no sign that it's stable. In the other limit, if its carbon can also become graphite with no barrier, which may be too easy, the precursor alone first goes on depositing at 100 °C in rev-vdW-DF2. Only bare C atoms and chains become graphite, so any other fragments can jam the face, and delay that by over 100 K."}, {"member": "Mo(acac)3", "note": "Perhaps lower in RPBE. With shared crowding, 373 K. As the precursor lands, a ligand already lets go of much of its hold on the metal, so its binding includes that, and its first barriers aren't those of the whole molecule. Whether a search finds such a form is partly chance, and can make similar precursors' binding differ by over 2 eV. The precursor's carbon has no sink in the model's main runs, so any that stays shuts the face, and limits the growth by assumption. A lack of deposition by the precursor alone, or a window's upper end, is therefore no sign that it's stable. In the other limit, if its carbon can also become graphite with no barrier, which may be too easy, the precursor alone first goes on depositing at 625 °C in rev-vdW-DF2. Only bare C atoms and chains become graphite, so any other fragments can jam the face, and delay that by over 100 K.", "r²SCAN+rVV10": 423.0}, {"member": "MoCp(CO)2(NO)", "note": "With shared crowding, 698 K. The precursor's carbon has no sink in the model's main runs, so any that stays shuts the face, and limits the growth by assumption. A lack of deposition by the precursor alone, or a window's upper end, is therefore no sign that it's stable. In the other limit, if its carbon can also become graphite with no barrier, which may be too easy, the precursor alone first goes on depositing at 575 °C in rev-vdW-DF2. Only bare C atoms and chains become graphite, so any other fragments can jam the face, and delay that by over 100 K.", "rev-vdW-DF2": 673.0, "r²SCAN+rVV10": 723.0, "optB88-vdW": 698.0, "RPBE": 648.0}, {"member": "MoCp2Cl2", "note": "Perhaps lower in rev-vdW-DF2, r²SCAN+rVV10, optB88-vdW and RPBE. As the precursor lands, a ligand already lets go of much of its hold on the metal, so its binding includes that, and its first barriers aren't those of the whole molecule. Whether a search finds such a form is partly chance, and can make similar precursors' binding differ by over 2 eV. The precursor's carbon has no sink in the model's main runs, so any that stays shuts the face, and limits the growth by assumption. A lack of deposition by the precursor alone, or a window's upper end, is therefore no sign that it's stable. In the other limit, if its carbon can also become graphite with no barrier, which may be too easy, the precursor alone first goes on depositing at 400 °C in rev-vdW-DF2. Only bare C atoms and chains become graphite, so any other fragments can jam the face, and delay that by over 100 K."}, {"member": "MoH2(EtCp)2", "note": "Perhaps lower in rev-vdW-DF2, r²SCAN+rVV10, optB88-vdW and RPBE. As the precursor lands, a ligand already lets go of much of its hold on the metal, so its binding includes that, and its first barriers aren't those of the whole molecule. Whether a search finds such a form is partly chance, and can make similar precursors' binding differ by over 2 eV. The precursor's carbon has no sink in the model's main runs, so any that stays shuts the face, and limits the growth by assumption. A lack of deposition by the precursor alone, or a window's upper end, is therefore no sign that it's stable. In the other limit, if its carbon can also become graphite with no barrier, which may be too easy, the precursor alone first goes on depositing at 200 °C in rev-vdW-DF2. Only bare C atoms and chains become graphite, so any other fragments can jam the face, and delay that by over 100 K."}, {"member": "MoH2Cp2", "note": "Perhaps lower in rev-vdW-DF2, r²SCAN+rVV10, optB88-vdW and RPBE. As the precursor lands, a ligand already lets go of much of its hold on the metal, so its binding includes that, and its first barriers aren't those of the whole molecule. Whether a search finds such a form is partly chance, and can make similar precursors' binding differ by over 2 eV. The precursor's carbon has no sink in the model's main runs, so any that stays shuts the face, and limits the growth by assumption. A lack of deposition by the precursor alone, or a window's upper end, is therefore no sign that it's stable. In the other limit, if its carbon can also become graphite with no barrier, which may be too easy, the precursor alone first goes on depositing at 75 °C in rev-vdW-DF2. Only bare C atoms and chains become graphite, so any other fragments can jam the face, and delay that by over 100 K."}, {"member": "MoHCp(CO)3", "note": "With shared crowding, 473 K. The precursor's carbon has no sink in the model's main runs, so any that stays shuts the face, and limits the growth by assumption. A lack of deposition by the precursor alone, or a window's upper end, is therefore no sign that it's stable. In the other limit, if its carbon can also become graphite with no barrier, which may be too easy, the precursor alone first goes on depositing at 250 °C in rev-vdW-DF2. Only bare C atoms and chains become graphite, so any other fragments can jam the face, and delay that by over 100 K.", "rev-vdW-DF2": 523.0, "r²SCAN+rVV10": 548.0, "optB88-vdW": 498.0, "RPBE": 448.0}, {"member": "MoO2(acac)2", "note": "Perhaps lower in rev-vdW-DF2, r²SCAN+rVV10, optB88-vdW and RPBE. The precursor's carbon has no sink in the model's main runs, so any that stays shuts the face, and limits the growth by assumption. A lack of deposition by the precursor alone, or a window's upper end, is therefore no sign that it's stable. In the other limit, if its carbon can also become graphite with no barrier, which may be too easy, the precursor alone first goes on depositing at 625 °C in rev-vdW-DF2. Only bare C atoms and chains become graphite, so any other fragments can jam the face, and delay that by over 100 K."}]}, {"quantity": "the lowest temperature at which the precursor by itself goes on depositing if its carbon can also become graphite with no barrier, in K", "methods_and_checks": ["Our own mean-field simulations of thermal ALD on one face of the film, every 25 °C from 50 to 650 °C, with rate constants from plane-wave DFT: rev-vdW-DF2's structures and vibrations, and each functional's single points. Doses are 10 Pa of the precursor for 2 s and 100 Pa of each co-reactant for 10 s. optB88-vdW is close kin to rev-vdW-DF2, and RPBE has no dispersion, which can give a molecule a false barrier to landing. The model has only the film's own surface and buries free carbon only where a quantity says so, so it can miss the decomposition that ends a real window. It assumes that by-products never return, so that an uphill cycle can run, that a dose of Si or B limits itself, and that just one layer of a compound film can react in a cycle, and mixes freely. It also assumes that H and a co-reactant's own species don't crowd the precursor's, though in DFT's layers they do. Many windows rest on that, so a note gives rev-vdW-DF2's value with shared crowding where it differs. Each cycle has its own list of steps, whose choice can change a carbon-bearing precursor's growth hundreds of times, and decide whether there is any. A full layer can jam, since a step's products need their whole size in it, which can give a false lack of growth. Growth can be very sensitive to those sizes: making one residue 7% smaller cut one cycle's a hundredfold, and giving fragments that differ only in H their own sizes, in place of one, moved some onsets by over 200 K, in several functionals alike. Growth counts as the film's where it's near its composition, the precursor doesn't go on depositing with its residues, and no one foreign solid stays favoured, with over one atom a nm² of its foreign elements on the face, through all the doses (in unlimited growth, the precursor's) of the last cycle, or of most of the last ones where they swing. One usually is after some dose, so a real film may be impure. Growth doesn't count as self-limited where a longer dose of the precursor, or of a co-reactant with Al or Zn, was found to raise the deposit steeply, to several layers. All four functionals put every checked deposition from a halide, a carbonyl or RuO4 too far uphill, by about half of its enthalpy's mean size, so a lack of growth, or etching, may be false even where they agree. This model missed our pass mark against published processes (70% of each outcome right, and temperatures within 50 K, better than guessing their median and 75% in order). So did an earlier version, whose cases guided its changes. It ran at its own doses, on flat faces, and is fitted to no case, but wasn't built blind to any. Growth counted, self-limited or not, at any temperature that the paper tried, unless one foreign solid stayed favoured. The figures are rev-vdW-DF2's. Its new cases are too few for a pass. Of 6 processes that grew the metal, it grew it in 3, but all of those are just old cases with one more dose. In 6 that grew an oxide or a nitride, it grew no metal, but nothing else either. For 7 precursors, its temperatures of decomposition were a mean 219 K from the published ones (42% of the absolute temperature; +162 K with its sign), or 120 K (23%; +40 K) if their carbon can become graphite, against 85 K for guessing their median. Many of the published ones are only upper bounds, and one is disputed. On the old cases, which are no test of the changes, it grew the metal in 19 of the 24 that did (RPBE in 4, and rev-vdW-DF2 in 2 if every adsorbate crowds every other), and wrongly in 3 of the 11 that didn't. It was off by 78 K (16%; +58 K) in 18 lowest reported temperatures of growth, against 47 K for guessing, and by 267 K (50%; +255 K) in 8 of decomposition, or 126 K (24%; +37 K) with graphite, against 86 K. Temperatures outside 50 to 650 °C count as those ends, and without graphite 9 of the 15 precursors didn't decompose below 650 °C. Most of the processes that grew the metal burn the ligands of Ru, Rh or Ir, and none confirms the model's growth from a chloride, or of a silicide or an aluminide. The model also missed our pass mark on published processes for Co, Cu, Ni, Pt, W and four nitrides, with no silicide or aluminide among them. They were listed beforehand, but the model was then changed after runs on closely related cycles, and a few weren't calculated. In rev-vdW-DF2 it grew the metal in 13 of 15 that did (7 if every adsorbate crowds every other, and 4 in RPBE), though two of those were only a Cu precursor's own decomposition. The count stayed at 13 until more of nitrogen's steps were added, which made it 14, but that came after these results had been seen, so the gain is no test. It grew the metal in just 2 of 12 more that had been set aside as poorer tests. It grew a conducting nitride in 2 of 10 that did, and only from 450 °C. Of 28 that gave an oxide, another nitride or nothing, it wrongly grew the conductor in 11 (4 with that crowding), and nothing in 14. With O₂ or O₃ as the only co-reactant, all 12 processes of Co, Cu, Ni and W really gave oxides, but it gave the metal in 7. It was off by a mean 122 K (23% of the absolute temperature; +89 K with its sign) in 11 lowest reported temperatures of growth, most of all on the nitrides, against 79 K for guessing their median. In 11 temperatures of decomposition, many only bounds and none on Cu or Ni, it was off by 264 K (51%; +264 K), or 135 K (26%; +84 K) with graphite, against 66 K. Those figures count as 650 °C the 2 that didn't grow below that, and the 7 that didn't decompose (1 with graphite)."], "members": [{"member": "Mo((CH3)3CN)2(N(CH3)2)2", "note": "No temperature can be given in RPBE. The precursor's carbon has no sink in the model's main runs, so any that stays shuts the face, and limits the growth by assumption. A lack of deposition by the precursor alone, or a window's upper end, is therefore no sign that it's stable. In the other limit, if its carbon can also become graphite with no barrier, which may be too easy, the precursor alone first goes on depositing at 550 °C in rev-vdW-DF2. Only bare C atoms and chains become graphite, so any other fragments can jam the face, and delay that by over 100 K.", "rev-vdW-DF2": 823.0, "r²SCAN+rVV10": 873.0, "optB88-vdW": 823.0}, {"member": "Mo((CH3)3CN)2Cl2", "note": "No temperature can be given in RPBE. With shared crowding, none. The precursor's carbon has no sink in the model's main runs, so any that stays shuts the face, and limits the growth by assumption. A lack of deposition by the precursor alone, or a window's upper end, is therefore no sign that it's stable. In the other limit, if its carbon can also become graphite with no barrier, which may be too easy, the precursor alone first goes on depositing at 625 °C in rev-vdW-DF2. Only bare C atoms and chains become graphite, so any other fragments can jam the face, and delay that by over 100 K.", "rev-vdW-DF2": 898.0, "r²SCAN+rVV10": 873.0, "optB88-vdW": 898.0}, {"member": "Mo(C6H6)(CO)3", "note": "The precursor's carbon has no sink in the model's main runs, so any that stays shuts the face, and limits the growth by assumption. A lack of deposition by the precursor alone, or a window's upper end, is therefore no sign that it's stable. In the other limit, if its carbon can also become graphite with no barrier, which may be too easy, the precursor alone first goes on depositing at 225 °C in rev-vdW-DF2. Only bare C atoms and chains become graphite, so any other fragments can jam the face, and delay that by over 100 K.", "rev-vdW-DF2": 498.0, "r²SCAN+rVV10": 523.0, "optB88-vdW": 498.0, "RPBE": 373.0}, {"member": "Mo(C6H6)2", "note": "Perhaps lower in RPBE. The precursor's carbon has no sink in the model's main runs, so any that stays shuts the face, and limits the growth by assumption. A lack of deposition by the precursor alone, or a window's upper end, is therefore no sign that it's stable. In the other limit, if its carbon can also become graphite with no barrier, which may be too easy, the precursor alone first goes on depositing at 150 °C in rev-vdW-DF2. Only bare C atoms and chains become graphite, so any other fragments can jam the face, and delay that by over 100 K.", "rev-vdW-DF2": 423.0, "r²SCAN+rVV10": 423.0, "optB88-vdW": 423.0}, {"member": "Mo(CH2CHCH2)4", "note": "As the precursor lands, a ligand already lets go of much of its hold on the metal, so its binding includes that, and its first barriers aren't those of the whole molecule. Whether a search finds such a form is partly chance, and can make similar precursors' binding differ by over 2 eV. The precursor's carbon has no sink in the model's main runs, so any that stays shuts the face, and limits the growth by assumption. A lack of deposition by the precursor alone, or a window's upper end, is therefore no sign that it's stable. In the other limit, if its carbon can also become graphite with no barrier, which may be too easy, the precursor alone first goes on depositing at 225 °C in rev-vdW-DF2. Only bare C atoms and chains become graphite, so any other fragments can jam the face, and delay that by over 100 K.", "rev-vdW-DF2": 498.0, "r²SCAN+rVV10": 523.0, "optB88-vdW": 448.0, "RPBE": 448.0}, {"member": "Mo(CH2CHCH2)Cp(CO)2", "note": "With shared crowding, 748 K. As the precursor lands, a ligand already lets go of much of its hold on the metal, so its binding includes that, and its first barriers aren't those of the whole molecule. Whether a search finds such a form is partly chance, and can make similar precursors' binding differ by over 2 eV. The precursor's carbon has no sink in the model's main runs, so any that stays shuts the face, and limits the growth by assumption. A lack of deposition by the precursor alone, or a window's upper end, is therefore no sign that it's stable. In the other limit, if its carbon can also become graphite with no barrier, which may be too easy, the precursor alone first goes on depositing at 525 °C in rev-vdW-DF2. Only bare C atoms and chains become graphite, so any other fragments can jam the face, and delay that by over 100 K.", "rev-vdW-DF2": 798.0, "r²SCAN+rVV10": 873.0, "optB88-vdW": 823.0}, {"member": "Mo(CH2CHCHCH2)3", "note": "As the precursor lands, a ligand already lets go of much of its hold on the metal, so its binding includes that, and its first barriers aren't those of the whole molecule. Whether a search finds such a form is partly chance, and can make similar precursors' binding differ by over 2 eV. The precursor's carbon has no sink in the model's main runs, so any that stays shuts the face, and limits the growth by assumption. A lack of deposition by the precursor alone, or a window's upper end, is therefore no sign that it's stable. In the other limit, if its carbon can also become graphite with no barrier, which may be too easy, the precursor alone first goes on depositing at 125 °C in rev-vdW-DF2. Only bare C atoms and chains become graphite, so any other fragments can jam the face, and delay that by over 100 K.", "rev-vdW-DF2": 398.0, "r²SCAN+rVV10": 423.0}, {"member": "Mo(CO)6", "note": "Perhaps lower in RPBE. The precursor's carbon has no sink in the model's main runs, so any that stays shuts the face, and limits the growth by assumption. A lack of deposition by the precursor alone, or a window's upper end, is therefore no sign that it's stable. In the other limit, if its carbon can also become graphite with no barrier, which may be too easy, the precursor alone first goes on depositing at 125 °C in rev-vdW-DF2. Only bare C atoms and chains become graphite, so any other fragments can jam the face, and delay that by over 100 K.", "rev-vdW-DF2": 398.0, "r²SCAN+rVV10": 423.0, "optB88-vdW": 398.0}, {"member": "Mo(N(CH3)2)4", "note": "No temperature can be given in RPBE. The precursor's carbon has no sink in the model's main runs, so any that stays shuts the face, and limits the growth by assumption. A lack of deposition by the precursor alone, or a window's upper end, is therefore no sign that it's stable. In the other limit, if its carbon can also become graphite with no barrier, which may be too easy, the precursor alone first goes on depositing at 525 °C in rev-vdW-DF2. Only bare C atoms and chains become graphite, so any other fragments can jam the face, and delay that by over 100 K.", "rev-vdW-DF2": 798.0, "r²SCAN+rVV10": 848.0, "optB88-vdW": 798.0}, {"member": "Mo(PhEt)2", "note": "No temperature can be given in RPBE. The precursor's carbon has no sink in the model's main runs, so any that stays shuts the face, and limits the growth by assumption. A lack of deposition by the precursor alone, or a window's upper end, is therefore no sign that it's stable. In the other limit, if its carbon can also become graphite with no barrier, which may be too easy, the precursor alone first goes on depositing at 200 °C in rev-vdW-DF2. Only bare C atoms and chains become graphite, so any other fragments can jam the face, and delay that by over 100 K.", "rev-vdW-DF2": 473.0, "r²SCAN+rVV10": 523.0, "optB88-vdW": 473.0}, {"member": "Mo(PhMe)2", "note": "No temperature can be given in RPBE. The precursor's carbon has no sink in the model's main runs, so any that stays shuts the face, and limits the growth by assumption. A lack of deposition by the precursor alone, or a window's upper end, is therefore no sign that it's stable. In the other limit, if its carbon can also become graphite with no barrier, which may be too easy, the precursor alone first goes on depositing at 100 °C in rev-vdW-DF2. Only bare C atoms and chains become graphite, so any other fragments can jam the face, and delay that by over 100 K.", "rev-vdW-DF2": 373.0, "r²SCAN+rVV10": 373.0, "optB88-vdW": 373.0}, {"member": "Mo(acac)3", "note": "No temperature can be given in r²SCAN+rVV10 and RPBE. As the precursor lands, a ligand already lets go of much of its hold on the metal, so its binding includes that, and its first barriers aren't those of the whole molecule. Whether a search finds such a form is partly chance, and can make similar precursors' binding differ by over 2 eV. The precursor's carbon has no sink in the model's main runs, so any that stays shuts the face, and limits the growth by assumption. A lack of deposition by the precursor alone, or a window's upper end, is therefore no sign that it's stable. In the other limit, if its carbon can also become graphite with no barrier, which may be too easy, the precursor alone first goes on depositing at 625 °C in rev-vdW-DF2. Only bare C atoms and chains become graphite, so any other fragments can jam the face, and delay that by over 100 K.", "rev-vdW-DF2": 898.0, "optB88-vdW": 898.0}, {"member": "MoCp(CO)2(NO)", "note": "The precursor's carbon has no sink in the model's main runs, so any that stays shuts the face, and limits the growth by assumption. A lack of deposition by the precursor alone, or a window's upper end, is therefore no sign that it's stable. In the other limit, if its carbon can also become graphite with no barrier, which may be too easy, the precursor alone first goes on depositing at 575 °C in rev-vdW-DF2. Only bare C atoms and chains become graphite, so any other fragments can jam the face, and delay that by over 100 K.", "rev-vdW-DF2": 848.0, "r²SCAN+rVV10": 923.0, "optB88-vdW": 823.0, "RPBE": 873.0}, {"member": "MoCp2Cl2", "note": "As the precursor lands, a ligand already lets go of much of its hold on the metal, so its binding includes that, and its first barriers aren't those of the whole molecule. Whether a search finds such a form is partly chance, and can make similar precursors' binding differ by over 2 eV. The precursor's carbon has no sink in the model's main runs, so any that stays shuts the face, and limits the growth by assumption. A lack of deposition by the precursor alone, or a window's upper end, is therefore no sign that it's stable. In the other limit, if its carbon can also become graphite with no barrier, which may be too easy, the precursor alone first goes on depositing at 400 °C in rev-vdW-DF2. Only bare C atoms and chains become graphite, so any other fragments can jam the face, and delay that by over 100 K.", "rev-vdW-DF2": 673.0, "r²SCAN+rVV10": 548.0, "optB88-vdW": 673.0, "RPBE": 698.0}, {"member": "MoH2(EtCp)2", "note": "As the precursor lands, a ligand already lets go of much of its hold on the metal, so its binding includes that, and its first barriers aren't those of the whole molecule. Whether a search finds such a form is partly chance, and can make similar precursors' binding differ by over 2 eV. The precursor's carbon has no sink in the model's main runs, so any that stays shuts the face, and limits the growth by assumption. A lack of deposition by the precursor alone, or a window's upper end, is therefore no sign that it's stable. In the other limit, if its carbon can also become graphite with no barrier, which may be too easy, the precursor alone first goes on depositing at 200 °C in rev-vdW-DF2. Only bare C atoms and chains become graphite, so any other fragments can jam the face, and delay that by over 100 K.", "rev-vdW-DF2": 473.0, "r²SCAN+rVV10": 498.0, "optB88-vdW": 473.0, "RPBE": 423.0}, {"member": "MoH2Cp2", "note": "With shared crowding, 473 K. As the precursor lands, a ligand already lets go of much of its hold on the metal, so its binding includes that, and its first barriers aren't those of the whole molecule. Whether a search finds such a form is partly chance, and can make similar precursors' binding differ by over 2 eV. The precursor's carbon has no sink in the model's main runs, so any that stays shuts the face, and limits the growth by assumption. A lack of deposition by the precursor alone, or a window's upper end, is therefore no sign that it's stable. In the other limit, if its carbon can also become graphite with no barrier, which may be too easy, the precursor alone first goes on depositing at 75 °C in rev-vdW-DF2. Only bare C atoms and chains become graphite, so any other fragments can jam the face, and delay that by over 100 K.", "r²SCAN+rVV10": 373.0, "optB88-vdW": 448.0, "RPBE": 373.0}, {"member": "MoHCp(CO)3", "note": "With shared crowding, 473 K. The precursor's carbon has no sink in the model's main runs, so any that stays shuts the face, and limits the growth by assumption. A lack of deposition by the precursor alone, or a window's upper end, is therefore no sign that it's stable. In the other limit, if its carbon can also become graphite with no barrier, which may be too easy, the precursor alone first goes on depositing at 250 °C in rev-vdW-DF2. Only bare C atoms and chains become graphite, so any other fragments can jam the face, and delay that by over 100 K.", "rev-vdW-DF2": 523.0, "r²SCAN+rVV10": 548.0, "optB88-vdW": 498.0, "RPBE": 423.0}, {"member": "MoO2(acac)2", "note": "No temperature can be given in r²SCAN+rVV10 and RPBE. The precursor's carbon has no sink in the model's main runs, so any that stays shuts the face, and limits the growth by assumption. A lack of deposition by the precursor alone, or a window's upper end, is therefore no sign that it's stable. In the other limit, if its carbon can also become graphite with no barrier, which may be too easy, the precursor alone first goes on depositing at 625 °C in rev-vdW-DF2. Only bare C atoms and chains become graphite, so any other fragments can jam the face, and delay that by over 100 K.", "rev-vdW-DF2": 898.0, "optB88-vdW": 898.0}]}, {"quantity": "the width of the film's window of self-limited growth up to 400 °C, in K (25 for each temperature in it)", "methods_and_checks": ["Our own mean-field simulations of thermal ALD on one face of the film, every 25 °C from 50 to 650 °C, with rate constants from plane-wave DFT: rev-vdW-DF2's structures and vibrations, and each functional's single points. Doses are 10 Pa of the precursor for 2 s and 100 Pa of each co-reactant for 10 s. optB88-vdW is close kin to rev-vdW-DF2, and RPBE has no dispersion, which can give a molecule a false barrier to landing. The model has only the film's own surface and buries free carbon only where a quantity says so, so it can miss the decomposition that ends a real window. It assumes that by-products never return, so that an uphill cycle can run, that a dose of Si or B limits itself, and that just one layer of a compound film can react in a cycle, and mixes freely. It also assumes that H and a co-reactant's own species don't crowd the precursor's, though in DFT's layers they do. Many windows rest on that, so a note gives rev-vdW-DF2's value with shared crowding where it differs. Each cycle has its own list of steps, whose choice can change a carbon-bearing precursor's growth hundreds of times, and decide whether there is any. A full layer can jam, since a step's products need their whole size in it, which can give a false lack of growth. Growth can be very sensitive to those sizes: making one residue 7% smaller cut one cycle's a hundredfold, and giving fragments that differ only in H their own sizes, in place of one, moved some onsets by over 200 K, in several functionals alike. Growth counts as the film's where it's near its composition, the precursor doesn't go on depositing with its residues, and no one foreign solid stays favoured, with over one atom a nm² of its foreign elements on the face, through all the doses (in unlimited growth, the precursor's) of the last cycle, or of most of the last ones where they swing. One usually is after some dose, so a real film may be impure. Growth doesn't count as self-limited where a longer dose of the precursor, or of a co-reactant with Al or Zn, was found to raise the deposit steeply, to several layers. All four functionals put every checked deposition from a halide, a carbonyl or RuO4 too far uphill, by about half of its enthalpy's mean size, so a lack of growth, or etching, may be false even where they agree. This model missed our pass mark against published processes (70% of each outcome right, and temperatures within 50 K, better than guessing their median and 75% in order). So did an earlier version, whose cases guided its changes. It ran at its own doses, on flat faces, and is fitted to no case, but wasn't built blind to any. Growth counted, self-limited or not, at any temperature that the paper tried, unless one foreign solid stayed favoured. The figures are rev-vdW-DF2's. Its new cases are too few for a pass. Of 6 processes that grew the metal, it grew it in 3, but all of those are just old cases with one more dose. In 6 that grew an oxide or a nitride, it grew no metal, but nothing else either. For 7 precursors, its temperatures of decomposition were a mean 219 K from the published ones (42% of the absolute temperature; +162 K with its sign), or 120 K (23%; +40 K) if their carbon can become graphite, against 85 K for guessing their median. Many of the published ones are only upper bounds, and one is disputed. On the old cases, which are no test of the changes, it grew the metal in 19 of the 24 that did (RPBE in 4, and rev-vdW-DF2 in 2 if every adsorbate crowds every other), and wrongly in 3 of the 11 that didn't. It was off by 78 K (16%; +58 K) in 18 lowest reported temperatures of growth, against 47 K for guessing, and by 267 K (50%; +255 K) in 8 of decomposition, or 126 K (24%; +37 K) with graphite, against 86 K. Temperatures outside 50 to 650 °C count as those ends, and without graphite 9 of the 15 precursors didn't decompose below 650 °C. Most of the processes that grew the metal burn the ligands of Ru, Rh or Ir, and none confirms the model's growth from a chloride, or of a silicide or an aluminide. The model also missed our pass mark on published processes for Co, Cu, Ni, Pt, W and four nitrides, with no silicide or aluminide among them. They were listed beforehand, but the model was then changed after runs on closely related cycles, and a few weren't calculated. In rev-vdW-DF2 it grew the metal in 13 of 15 that did (7 if every adsorbate crowds every other, and 4 in RPBE), though two of those were only a Cu precursor's own decomposition. The count stayed at 13 until more of nitrogen's steps were added, which made it 14, but that came after these results had been seen, so the gain is no test. It grew the metal in just 2 of 12 more that had been set aside as poorer tests. It grew a conducting nitride in 2 of 10 that did, and only from 450 °C. Of 28 that gave an oxide, another nitride or nothing, it wrongly grew the conductor in 11 (4 with that crowding), and nothing in 14. With O₂ or O₃ as the only co-reactant, all 12 processes of Co, Cu, Ni and W really gave oxides, but it gave the metal in 7. It was off by a mean 122 K (23% of the absolute temperature; +89 K with its sign) in 11 lowest reported temperatures of growth, most of all on the nitrides, against 79 K for guessing their median. In 11 temperatures of decomposition, many only bounds and none on Cu or Ni, it was off by 264 K (51%; +264 K), or 135 K (26%; +84 K) with graphite, against 66 K. Those figures count as 650 °C the 2 that didn't grow below that, and the 7 that didn't decompose (1 with graphite)."], "members": [{"member": "Mo((CH3)3CN)2(N(CH3)2)2", "note": "The precursor's carbon has no sink in the model's main runs, so any that stays shuts the face, and limits the growth by assumption. A lack of deposition by the precursor alone, or a window's upper end, is therefore no sign that it's stable. In the other limit, if its carbon can also become graphite with no barrier, which may be too easy, the precursor alone first goes on depositing at 550 °C in rev-vdW-DF2. Only bare C atoms and chains become graphite, so any other fragments can jam the face, and delay that by over 100 K.", "rev-vdW-DF2": 0.0, "r²SCAN+rVV10": 0.0, "optB88-vdW": 0.0, "RPBE": 0.0}, {"member": "Mo((CH3)3CN)2Cl2", "note": "The precursor's carbon has no sink in the model's main runs, so any that stays shuts the face, and limits the growth by assumption. A lack of deposition by the precursor alone, or a window's upper end, is therefore no sign that it's stable. In the other limit, if its carbon can also become graphite with no barrier, which may be too easy, the precursor alone first goes on depositing at 625 °C in rev-vdW-DF2. Only bare C atoms and chains become graphite, so any other fragments can jam the face, and delay that by over 100 K.", "rev-vdW-DF2": 0.0, "r²SCAN+rVV10": 0.0, "optB88-vdW": 0.0, "RPBE": 0.0}, {"member": "Mo(C6H6)(CO)3", "note": "The precursor's carbon has no sink in the model's main runs, so any that stays shuts the face, and limits the growth by assumption. A lack of deposition by the precursor alone, or a window's upper end, is therefore no sign that it's stable. In the other limit, if its carbon can also become graphite with no barrier, which may be too easy, the precursor alone first goes on depositing at 225 °C in rev-vdW-DF2. Only bare C atoms and chains become graphite, so any other fragments can jam the face, and delay that by over 100 K. Growth counts as self-limited at 175 to 650 °C in RPBE, though it's unlimited at a lower temperature. Only thresholds tell the two apart, so it may still rise in step with the dose. At 325 to 375 °C in r²SCAN+rVV10 the cycles don't settle, but swing, and their mean is given. Such swings need the model's uniform layer, and may not be real.", "rev-vdW-DF2": 0.0, "r²SCAN+rVV10": 0.0, "optB88-vdW": 0.0, "RPBE": 0.0}, {"member": "Mo(C6H6)2", "note": "The precursor's carbon has no sink in the model's main runs, so any that stays shuts the face, and limits the growth by assumption. A lack of deposition by the precursor alone, or a window's upper end, is therefore no sign that it's stable. In the other limit, if its carbon can also become graphite with no barrier, which may be too easy, the precursor alone first goes on depositing at 150 °C in rev-vdW-DF2. Only bare C atoms and chains become graphite, so any other fragments can jam the face, and delay that by over 100 K. Growth counts as self-limited at 600 to 650 °C in optB88-vdW; 125 to 200 and 600 to 650 °C in RPBE, though it's unlimited at a lower temperature. Only thresholds tell the two apart, so it may still rise in step with the dose. ", "rev-vdW-DF2": 0.0, "r²SCAN+rVV10": 0.0, "optB88-vdW": 0.0, "RPBE": 0.0}, {"member": "Mo(CH2CHCH2)4", "note": "As the precursor lands, a ligand already lets go of much of its hold on the metal, so its binding includes that, and its first barriers aren't those of the whole molecule. Whether a search finds such a form is partly chance, and can make similar precursors' binding differ by over 2 eV. The precursor's carbon has no sink in the model's main runs, so any that stays shuts the face, and limits the growth by assumption. A lack of deposition by the precursor alone, or a window's upper end, is therefore no sign that it's stable. In the other limit, if its carbon can also become graphite with no barrier, which may be too easy, the precursor alone first goes on depositing at 225 °C in rev-vdW-DF2. Only bare C atoms and chains become graphite, so any other fragments can jam the face, and delay that by over 100 K.", "rev-vdW-DF2": 0.0, "r²SCAN+rVV10": 0.0, "optB88-vdW": 0.0, "RPBE": 0.0}, {"member": "Mo(CH2CHCH2)Cp(CO)2", "note": "As the precursor lands, a ligand already lets go of much of its hold on the metal, so its binding includes that, and its first barriers aren't those of the whole molecule. Whether a search finds such a form is partly chance, and can make similar precursors' binding differ by over 2 eV. The precursor's carbon has no sink in the model's main runs, so any that stays shuts the face, and limits the growth by assumption. A lack of deposition by the precursor alone, or a window's upper end, is therefore no sign that it's stable. In the other limit, if its carbon can also become graphite with no barrier, which may be too easy, the precursor alone first goes on depositing at 525 °C in rev-vdW-DF2. Only bare C atoms and chains become graphite, so any other fragments can jam the face, and delay that by over 100 K.", "rev-vdW-DF2": 0.0, "r²SCAN+rVV10": 0.0, "optB88-vdW": 0.0, "RPBE": 0.0}, {"member": "Mo(CH2CHCHCH2)3", "note": "As the precursor lands, a ligand already lets go of much of its hold on the metal, so its binding includes that, and its first barriers aren't those of the whole molecule. Whether a search finds such a form is partly chance, and can make similar precursors' binding differ by over 2 eV. The precursor's carbon has no sink in the model's main runs, so any that stays shuts the face, and limits the growth by assumption. A lack of deposition by the precursor alone, or a window's upper end, is therefore no sign that it's stable. In the other limit, if its carbon can also become graphite with no barrier, which may be too easy, the precursor alone first goes on depositing at 125 °C in rev-vdW-DF2. Only bare C atoms and chains become graphite, so any other fragments can jam the face, and delay that by over 100 K.", "rev-vdW-DF2": 0.0, "r²SCAN+rVV10": 0.0, "optB88-vdW": 0.0, "RPBE": 0.0}, {"member": "Mo(CO)6", "note": "The precursor's carbon has no sink in the model's main runs, so any that stays shuts the face, and limits the growth by assumption. A lack of deposition by the precursor alone, or a window's upper end, is therefore no sign that it's stable. In the other limit, if its carbon can also become graphite with no barrier, which may be too easy, the precursor alone first goes on depositing at 125 °C in rev-vdW-DF2. Only bare C atoms and chains become graphite, so any other fragments can jam the face, and delay that by over 100 K.", "rev-vdW-DF2": 0.0, "r²SCAN+rVV10": 0.0, "optB88-vdW": 0.0, "RPBE": 0.0}, {"member": "Mo(N(CH3)2)4", "note": "The precursor's carbon has no sink in the model's main runs, so any that stays shuts the face, and limits the growth by assumption. A lack of deposition by the precursor alone, or a window's upper end, is therefore no sign that it's stable. In the other limit, if its carbon can also become graphite with no barrier, which may be too easy, the precursor alone first goes on depositing at 525 °C in rev-vdW-DF2. Only bare C atoms and chains become graphite, so any other fragments can jam the face, and delay that by over 100 K.", "rev-vdW-DF2": 0.0, "r²SCAN+rVV10": 0.0, "optB88-vdW": 0.0, "RPBE": 0.0}, {"member": "Mo(PF3)6", "rev-vdW-DF2": 0.0, "r²SCAN+rVV10": 0.0, "optB88-vdW": 0.0, "RPBE": 0.0}, {"member": "Mo(PhEt)2", "note": "The precursor's carbon has no sink in the model's main runs, so any that stays shuts the face, and limits the growth by assumption. A lack of deposition by the precursor alone, or a window's upper end, is therefore no sign that it's stable. In the other limit, if its carbon can also become graphite with no barrier, which may be too easy, the precursor alone first goes on depositing at 200 °C in rev-vdW-DF2. Only bare C atoms and chains become graphite, so any other fragments can jam the face, and delay that by over 100 K.", "rev-vdW-DF2": 0.0, "r²SCAN+rVV10": 0.0, "optB88-vdW": 0.0, "RPBE": 0.0}, {"member": "Mo(PhMe)2", "note": "The precursor's carbon has no sink in the model's main runs, so any that stays shuts the face, and limits the growth by assumption. A lack of deposition by the precursor alone, or a window's upper end, is therefore no sign that it's stable. In the other limit, if its carbon can also become graphite with no barrier, which may be too easy, the precursor alone first goes on depositing at 100 °C in rev-vdW-DF2. Only bare C atoms and chains become graphite, so any other fragments can jam the face, and delay that by over 100 K.", "rev-vdW-DF2": 0.0, "r²SCAN+rVV10": 0.0, "optB88-vdW": 0.0, "RPBE": 0.0}, {"member": "Mo(acac)3", "note": "As the precursor lands, a ligand already lets go of much of its hold on the metal, so its binding includes that, and its first barriers aren't those of the whole molecule. Whether a search finds such a form is partly chance, and can make similar precursors' binding differ by over 2 eV. The precursor's carbon has no sink in the model's main runs, so any that stays shuts the face, and limits the growth by assumption. A lack of deposition by the precursor alone, or a window's upper end, is therefore no sign that it's stable. In the other limit, if its carbon can also become graphite with no barrier, which may be too easy, the precursor alone first goes on depositing at 625 °C in rev-vdW-DF2. Only bare C atoms and chains become graphite, so any other fragments can jam the face, and delay that by over 100 K.", "rev-vdW-DF2": 0.0, "r²SCAN+rVV10": 0.0, "optB88-vdW": 0.0, "RPBE": 0.0}, {"member": "MoBr4", "note": "Up to 400 °C the film is etched as MoBr3 in only some functionals (375 to 400 °C in RPBE), so that may be their error. At 375 °C that gas's vapour pressure is about 1e-4 Pa in rev-vdW-DF2, 1e-6 Pa in r²SCAN+rVV10, 1e-5 Pa in optB88-vdW and 1e7 Pa in RPBE.", "rev-vdW-DF2": 0.0, "r²SCAN+rVV10": 0.0, "optB88-vdW": 0.0, "RPBE": 0.0}, {"member": "MoCl4", "note": "With shared crowding, 0 K. MoCl3 leaves as fast as its vapour pressure in the model allows at 350 to 400 °C in r²SCAN+rVV10; 375 °C in optB88-vdW. That rate is an upper bound, and the pressure can be several powers of ten off, so any etching, onset or end of growth there is unsure. Up to 400 °C the film is etched as MoCl3 in only some functionals (400 °C in RPBE), so that may be their error. At 400 °C that gas's vapour pressure is about 1e-3 Pa in rev-vdW-DF2, 1e-4 Pa in r²SCAN+rVV10, 1e-4 Pa in optB88-vdW and 1e8 Pa in RPBE.", "rev-vdW-DF2": 50.0, "r²SCAN+rVV10": 0.0, "optB88-vdW": 50.0, "RPBE": 25.0}, {"member": "MoCl5", "note": "MoCl4 leaves as fast as its vapour pressure in the model allows at 50 °C in optB88-vdW. That rate is an upper bound, and the pressure can be several powers of ten off, so any etching, onset or end of growth there is unsure.", "rev-vdW-DF2": 0.0, "r²SCAN+rVV10": 0.0, "optB88-vdW": 0.0, "RPBE": 75.0}, {"member": "MoCp(CO)2(NO)", "note": "The precursor's carbon has no sink in the model's main runs, so any that stays shuts the face, and limits the growth by assumption. A lack of deposition by the precursor alone, or a window's upper end, is therefore no sign that it's stable. In the other limit, if its carbon can also become graphite with no barrier, which may be too easy, the precursor alone first goes on depositing at 575 °C in rev-vdW-DF2. Only bare C atoms and chains become graphite, so any other fragments can jam the face, and delay that by over 100 K.", "rev-vdW-DF2": 0.0, "r²SCAN+rVV10": 0.0, "optB88-vdW": 0.0, "RPBE": 0.0}, {"member": "MoCp2Cl2", "note": "As the precursor lands, a ligand already lets go of much of its hold on the metal, so its binding includes that, and its first barriers aren't those of the whole molecule. Whether a search finds such a form is partly chance, and can make similar precursors' binding differ by over 2 eV. The precursor's carbon has no sink in the model's main runs, so any that stays shuts the face, and limits the growth by assumption. A lack of deposition by the precursor alone, or a window's upper end, is therefore no sign that it's stable. In the other limit, if its carbon can also become graphite with no barrier, which may be too easy, the precursor alone first goes on depositing at 400 °C in rev-vdW-DF2. Only bare C atoms and chains become graphite, so any other fragments can jam the face, and delay that by over 100 K.", "rev-vdW-DF2": 0.0, "r²SCAN+rVV10": 0.0, "optB88-vdW": 0.0, "RPBE": 0.0}, {"member": "MoF5", "note": "With shared crowding, 150 K. MoF4 leaves as fast as its vapour pressure in the model allows at 100 °C in rev-vdW-DF2; 175 to 225 °C in r²SCAN+rVV10; 150 to 175 °C in optB88-vdW. That rate is an upper bound, and the pressure can be several powers of ten off, so any etching, onset or end of growth there is unsure. Growth counts as self-limited at 300 to 650 °C in r²SCAN+rVV10; 275 to 650 °C in optB88-vdW, though it's unlimited at a lower temperature. Only thresholds tell the two apart, so it may still rise in step with the dose. ", "rev-vdW-DF2": 175.0, "r²SCAN+rVV10": 125.0, "optB88-vdW": 150.0, "RPBE": 175.0}, {"member": "MoF6", "note": "With shared crowding, 150 K. At 325 °C rev-vdW-DF2 favours solid MoF3 after MoF6, by 0.07 eV an atom. The model keeps such atoms on top, for another dose to remove, so a real film may be less pure, or that solid.", "rev-vdW-DF2": 175.0, "r²SCAN+rVV10": 125.0, "optB88-vdW": 150.0, "RPBE": 200.0}, {"member": "MoH2(EtCp)2", "note": "As the precursor lands, a ligand already lets go of much of its hold on the metal, so its binding includes that, and its first barriers aren't those of the whole molecule. Whether a search finds such a form is partly chance, and can make similar precursors' binding differ by over 2 eV. The precursor's carbon has no sink in the model's main runs, so any that stays shuts the face, and limits the growth by assumption. A lack of deposition by the precursor alone, or a window's upper end, is therefore no sign that it's stable. In the other limit, if its carbon can also become graphite with no barrier, which may be too easy, the precursor alone first goes on depositing at 200 °C in rev-vdW-DF2. Only bare C atoms and chains become graphite, so any other fragments can jam the face, and delay that by over 100 K. Growth counts as self-limited at 150 to 250 and 450 to 650 °C in RPBE, though it's unlimited at a lower temperature. Only thresholds tell the two apart, so it may still rise in step with the dose. At 100 °C in RPBE, where no growth is given, Mo starts to deposit within 200 more cycles, though perhaps not as the pure film. A functional was run so long at one temperature at most, so growth may start late at others too.", "rev-vdW-DF2": 0.0, "r²SCAN+rVV10": 0.0, "optB88-vdW": 0.0, "RPBE": 0.0}, {"member": "MoH2Cp2", "note": "As the precursor lands, a ligand already lets go of much of its hold on the metal, so its binding includes that, and its first barriers aren't those of the whole molecule. Whether a search finds such a form is partly chance, and can make similar precursors' binding differ by over 2 eV. The precursor's carbon has no sink in the model's main runs, so any that stays shuts the face, and limits the growth by assumption. A lack of deposition by the precursor alone, or a window's upper end, is therefore no sign that it's stable. In the other limit, if its carbon can also become graphite with no barrier, which may be too easy, the precursor alone first goes on depositing at 75 °C in rev-vdW-DF2. Only bare C atoms and chains become graphite, so any other fragments can jam the face, and delay that by over 100 K.", "rev-vdW-DF2": 0.0, "r²SCAN+rVV10": 0.0, "optB88-vdW": 0.0, "RPBE": 0.0}, {"member": "MoHCp(CO)3", "note": "The precursor's carbon has no sink in the model's main runs, so any that stays shuts the face, and limits the growth by assumption. A lack of deposition by the precursor alone, or a window's upper end, is therefore no sign that it's stable. In the other limit, if its carbon can also become graphite with no barrier, which may be too easy, the precursor alone first goes on depositing at 250 °C in rev-vdW-DF2. Only bare C atoms and chains become graphite, so any other fragments can jam the face, and delay that by over 100 K.", "rev-vdW-DF2": 0.0, "r²SCAN+rVV10": 0.0, "optB88-vdW": 0.0, "RPBE": 0.0}, {"member": "MoI4", "note": "MoI3 leaves as fast as its vapour pressure in the model allows at 400 to 425 °C in rev-vdW-DF2; 425 to 525 °C in r²SCAN+rVV10; 425 to 450 °C in optB88-vdW. That rate is an upper bound, and the pressure can be several powers of ten off, so any etching, onset or end of growth there is unsure. In rev-vdW-DF2 MoI4's dose is over 10,000 times its vapour pressure at 50 to 75 °C, so it would probably just condense there. The model doesn't let it, so any growth there may be false.", "rev-vdW-DF2": 0.0, "r²SCAN+rVV10": 0.0, "optB88-vdW": 0.0, "RPBE": 0.0}, {"member": "MoO2(acac)2", "note": "The precursor's carbon has no sink in the model's main runs, so any that stays shuts the face, and limits the growth by assumption. A lack of deposition by the precursor alone, or a window's upper end, is therefore no sign that it's stable. In the other limit, if its carbon can also become graphite with no barrier, which may be too easy, the precursor alone first goes on depositing at 625 °C in rev-vdW-DF2. Only bare C atoms and chains become graphite, so any other fragments can jam the face, and delay that by over 100 K.", "rev-vdW-DF2": 0.0, "r²SCAN+rVV10": 0.0, "optB88-vdW": 0.0, "RPBE": 0.0}, {"member": "MoO2Br2", "note": "Near or below the simulated amounts of O*, DFT's layers rebuild the face or react, so their saturation is unsure, and a real face may go on reacting.", "rev-vdW-DF2": 0.0, "r²SCAN+rVV10": 0.0, "optB88-vdW": 0.0, "RPBE": 0.0}, {"member": "MoO2Cl2", "note": "Near or below the simulated amounts of O*, DFT's layers rebuild the face or react, so their saturation is unsure, and a real face may go on reacting.", "rev-vdW-DF2": 0.0, "r²SCAN+rVV10": 0.0, "optB88-vdW": 0.0, "RPBE": 0.0}, {"member": "MoO2F2", "note": "Near or below the simulated amounts of O*, DFT's layers rebuild the face or react, so their saturation is unsure, and a real face may go on reacting.", "rev-vdW-DF2": 0.0, "r²SCAN+rVV10": 0.0, "optB88-vdW": 0.0, "RPBE": 0.0}, {"member": "MoO2I2", "note": "In rev-vdW-DF2 MoO2I2's dose is over 10,000 times its vapour pressure at 50 to 75 °C, so it would probably just condense there. The model doesn't let it, so any growth there may be false. Near or below the simulated amounts of O*, DFT's layers rebuild the face or react, so their saturation is unsure, and a real face may go on reacting.", "rev-vdW-DF2": 0.0, "r²SCAN+rVV10": 0.0, "optB88-vdW": 0.0, "RPBE": 0.0}, {"member": "MoOCl3", "note": "MoCl3 or MoCl4 or MoOCl2 leaves as fast as its vapour pressure in the model allows at 50 to 150 and 350 to 375 °C in optB88-vdW. That rate is an upper bound, and the pressure can be several powers of ten off, so any etching, onset or end of growth there is unsure. Growth counts as self-limited at 425 to 650 °C in rev-vdW-DF2; 400 to 575 °C in optB88-vdW, though it's unlimited at a lower temperature. Only thresholds tell the two apart, so it may still rise in step with the dose. Up to 400 °C the film is etched as MoCl4 in only some functionals (350 to 400 °C in RPBE), so that may be their error. Near or below the simulated amounts of O*, DFT's layers rebuild the face or react, so their saturation is unsure, and a real face may go on reacting.", "rev-vdW-DF2": 0.0, "r²SCAN+rVV10": 0.0, "optB88-vdW": 25.0, "RPBE": 25.0}, {"member": "MoOCl4", "note": "Near or below the simulated amounts of O*, DFT's layers rebuild the face or react, so their saturation is unsure, and a real face may go on reacting.", "rev-vdW-DF2": 0.0, "r²SCAN+rVV10": 0.0, "optB88-vdW": 0.0, "RPBE": 0.0}, {"member": "MoOF4", "note": "With shared crowding, 100 K. At 350 °C rev-vdW-DF2 favours solid MoO2 after MoOF4, by 0.13 eV an atom. The model keeps such atoms on top, for another dose to remove, so a real film may be less pure, or that solid. Near or below the simulated amounts of O*, DFT's layers rebuild the face or react, so their saturation is unsure, and a real face may go on reacting.", "rev-vdW-DF2": 125.0, "r²SCAN+rVV10": 75.0, "optB88-vdW": 125.0, "RPBE": 150.0}], "agreement": {"margin": 25.0, "all methods but RPBE": {"on_each_member's_sign": {"agree": 3, "disagree": 0, "too_close_to_tell": 29}, "on_each_pair's_order": {"agree": 87, "disagree": 0, "too_close_to_tell": 409}}, "all methods": {"on_each_member's_sign": {"agree": 3, "disagree": 0, "too_close_to_tell": 29}, "on_each_pair's_order": {"agree": 87, "disagree": 1, "too_close_to_tell": 408}}, "r²SCAN+rVV10 against rev-vdW-DF2": {"on_each_member's_sign": {"agree": 3, "disagree": 0, "too_close_to_tell": 29}, "on_each_pair's_order": {"agree": 89, "disagree": 0, "too_close_to_tell": 407}, "mean_difference": -6.25, "mean_absolute_difference_as_percent_of_the_mean_size": null, "mean_absolute_difference_in_changes_between_members_as_percent_of_their_mean_size": 37.0}, "optB88-vdW against rev-vdW-DF2": {"on_each_member's_sign": {"agree": 4, "disagree": 0, "too_close_to_tell": 28}, "on_each_pair's_order": {"agree": 114, "disagree": 0, "too_close_to_tell": 382}, "mean_difference": -0.781, "mean_absolute_difference_as_percent_of_the_mean_size": null, "mean_absolute_difference_in_changes_between_members_as_percent_of_their_mean_size": 15.0}, "RPBE against rev-vdW-DF2": {"on_each_member's_sign": {"agree": 3, "disagree": 0, "too_close_to_tell": 29}, "on_each_pair's_order": {"agree": 88, "disagree": 1, "too_close_to_tell": 407}, "mean_difference": 3.91, "mean_absolute_difference_as_percent_of_the_mean_size": null, "mean_absolute_difference_in_changes_between_members_as_percent_of_their_mean_size": 33.9}}}]}